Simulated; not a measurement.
{"series": "Thermal ALD on Mo(110) with O2 and then H2", "what_changes": "the metal's precursor", "about": "These values are gathered from the members' own records, and the series may have further members that aren't given here. A pair of members is compared in the methods that have both. The methods disagree on it if two put it in opposite orders, each by more than any stated margin, and it's otherwise too close to tell if one is within that margin. Signs are counted likewise. A percentage is null where the mean size is within the margin. Agreement between methods doesn't show that they're right.", "quantities": [{"quantity": "the lowest temperature at which the film grows, limited or not, in K", "methods_and_checks": ["Our own mean-field simulations of thermal ALD on one face of the film, every 25 °C from 50 to 650 °C, with rate constants from plane-wave DFT: rev-vdW-DF2's structures and vibrations, and each functional's single points. The model has only the film's own surface and buries free carbon only where a quantity says so, so it can miss the decomposition that ends a real window. It assumes that by-products never return, so that an uphill cycle can run, that a dose of Si or B limits itself, and that just one layer of a compound film can react in a cycle, and mixes freely. It also assumes that H and a co-reactant's own species don't crowd the precursor's, though in DFT's layers they do. Many windows rest on that, so a note gives rev-vdW-DF2's value with shared crowding where it differs. Each cycle has its own list of steps, whose choice can change a carbon-bearing precursor's growth hundreds of times, and decide whether there is any. A full layer can jam, since a step's products need their whole size in it, which can give a false lack of growth. Growth can be very sensitive to those sizes: making one residue 7% smaller cut one cycle's a hundredfold, and giving fragments that differ only in H their own sizes, in place of one, moved some onsets by over 200 K, in several functionals alike. Growth counts as the film's where it's near its composition, the precursor doesn't go on depositing with its residues, and no one foreign solid stays favoured, with over one atom a nm² of its foreign elements on the face, through all the doses (in unlimited growth, the precursor's) of the last cycle, or of most of the last ones where they swing. One usually is after some dose, so a real film may be impure. Growth doesn't count as self-limited where a longer dose of the precursor, or of a co-reactant with Al or Zn, was found to raise the deposit steeply, to several layers. All four functionals put every checked deposition from a halide, a carbonyl or RuO4 too far uphill, by about half of its enthalpy's mean size, so a lack of growth, or etching, may be false even where they agree. This model missed our pass mark against published processes (70% of each outcome right, and temperatures within 50 K, better than guessing their median and 75% in order). So did an earlier version, whose cases guided its changes. It ran at its own doses, on flat faces, and is fitted to no case, but wasn't built blind to any. Growth counted, self-limited or not, at any temperature that the paper tried, unless one foreign solid stayed favoured. The figures are rev-vdW-DF2's. Its new cases are too few for a pass. Of 6 processes that grew the metal, it grew it in 3, but all of those are just old cases with one more dose. In 6 that grew an oxide or a nitride, it grew no metal, but nothing else either. For 7 precursors, its temperatures of decomposition were a mean 219 K from the published ones (42% of the absolute temperature; +162 K with its sign), or 120 K (23%; +40 K) if their carbon can become graphite, against 85 K for guessing their median. Many of the published ones are only upper bounds, and one is disputed. On the old cases, which are no test of the changes, it grew the metal in 19 of the 24 that did (RPBE in 4, and rev-vdW-DF2 in 2 if every adsorbate crowds every other), and wrongly in 3 of the 11 that didn't. It was off by 78 K (16%; +58 K) in 18 lowest reported temperatures of growth, against 47 K for guessing, and by 267 K (50%; +255 K) in 8 of decomposition, or 126 K (24%; +37 K) with graphite, against 86 K. Temperatures outside 50 to 650 °C count as those ends, and without graphite 9 of the 15 precursors didn't decompose below 650 °C. Most of the processes that grew the metal burn the ligands of Ru, Rh or Ir, and none confirms the model's growth from a chloride, or of a silicide or an aluminide. The model also missed our pass mark on published processes for Co, Cu, Ni, Pt, W and four nitrides, with no silicide or aluminide among them. They were listed beforehand, but the model was then changed after runs on closely related cycles, and a few weren't calculated. In rev-vdW-DF2 it grew the metal in 13 of 15 that did (7 if every adsorbate crowds every other, and 4 in RPBE), though two of those were only a Cu precursor's own decomposition. The count stayed at 13 until more of nitrogen's steps were added, which made it 14, but that came after these results had been seen, so the gain is no test. It grew the metal in just 2 of 12 more that had been set aside as poorer tests. It grew a conducting nitride in 2 of 10 that did, and only from 450 °C. Of 28 that gave an oxide, another nitride or nothing, it wrongly grew the conductor in 11 (4 with that crowding), and nothing in 14. With O₂ or O₃ as the only co-reactant, all 12 processes of Co, Cu, Ni and W really gave oxides, but it gave the metal in 7. It was off by a mean 122 K (23% of the absolute temperature; +89 K with its sign) in 11 lowest reported temperatures of growth, most of all on the nitrides, against 79 K for guessing their median. In 11 temperatures of decomposition, many only bounds and none on Cu or Ni, it was off by 264 K (51%; +264 K), or 135 K (26%; +84 K) with graphite, against 66 K. Those figures count as 650 °C the 2 that didn't grow below that, and the 7 that didn't decompose (1 with graphite)."], "members": [{"member": "Mo((CH3)3CN)2(N(CH3)2)2", "note": "With shared crowding, none. At 550 °C rev-vdW-DF2 favours solid MoC after Mo((CH3)3CN)2(N(CH3)2)2, by 0.26 eV an atom; and MoO2 after O2, by 1.39 eV an atom. The model keeps such atoms on top, for another dose to remove, so a real film may be less pure, or that solid. The precursor's carbon has no sink in the model's main runs, so any that stays shuts the face, and limits the growth by assumption. A lack of deposition by the precursor alone, or a window's upper end, is therefore no sign that it's stable. In the other limit, if its carbon can also become graphite with no barrier, which may be too easy, the precursor alone first goes on depositing at 550 °C in rev-vdW-DF2. Near or below the simulated amounts of O*, DFT's layers rebuild the face or react, so their saturation is unsure, and a real face may go on reacting.", "r²SCAN+rVV10": 898.0, "optB88-vdW": 823.0}, {"member": "Mo((CH3)3CN)2Cl2", "note": "With shared crowding, none. At 650 °C rev-vdW-DF2 favours solid MoO2 after O2, by 1.31 eV an atom. The model keeps such atoms on top, for another dose to remove, so a real film may be less pure, or that solid. The precursor's carbon has no sink in the model's main runs, so any that stays shuts the face, and limits the growth by assumption. A lack of deposition by the precursor alone, or a window's upper end, is therefore no sign that it's stable. In the other limit, if its carbon can also become graphite with no barrier, which may be too easy, the precursor alone first goes on depositing at 625 °C in rev-vdW-DF2. Near or below the simulated amounts of O*, DFT's layers rebuild the face or react, so their saturation is unsure, and a real face may go on reacting."}, {"member": "Mo(C6H6)(CO)3", "note": "The cycles already deposit from 523 K in rev-vdW-DF2 (solid MoO2), 548 K in r²SCAN+rVV10 (solid MoO2) and 498 K in optB88-vdW (solid MoO2), and only the favouring of that solid keeps this from counting. How much of it would form wasn't calculated. The precursor's carbon has no sink in the model's main runs, so any that stays shuts the face, and limits the growth by assumption. A lack of deposition by the precursor alone, or a window's upper end, is therefore no sign that it's stable. In the other limit, if its carbon can also become graphite with no barrier, which may be too easy, the precursor alone first goes on depositing at 225 °C in rev-vdW-DF2. Growth counts as self-limited at 650 °C in RPBE, though it's unlimited at a lower temperature. Only thresholds tell the two apart, so it may still rise in step with the dose. Near or below the simulated amounts of O*, DFT's layers rebuild the face or react, so their saturation is unsure, and a real face may go on reacting."}, {"member": "Mo(C6H6)2", "note": "The cycles already deposit from 548 K in rev-vdW-DF2 (solid MoC) and 548 K in r²SCAN+rVV10 (solid MoC), and only the favouring of that solid keeps this from counting. How much of it would form wasn't calculated. At 225 °C in RPBE the deposit rises in step with the precursor's dose, though the precursor alone deposits almost nothing. That run has only the shared steps, and may crowd the precursor's own O, N or Si differently, so either result may be false. The precursor's carbon has no sink in the model's main runs, so any that stays shuts the face, and limits the growth by assumption. A lack of deposition by the precursor alone, or a window's upper end, is therefore no sign that it's stable. In the other limit, if its carbon can also become graphite with no barrier, which may be too easy, the precursor alone first goes on depositing at 150 °C in rev-vdW-DF2. Growth counts as self-limited at 425 to 650 °C in rev-vdW-DF2; 475 to 650 °C in r²SCAN+rVV10, though it's unlimited at a lower temperature. Only thresholds tell the two apart, so it may still rise in step with the dose. Near or below the simulated amounts of O*, DFT's layers rebuild the face or react, so their saturation is unsure, and a real face may go on reacting."}, {"member": "Mo(CH2CHCH2)4", "note": "With shared crowding, none. How much of it would form wasn't calculated. At 375 °C rev-vdW-DF2 favours solid C after Mo(CH2CHCH2)4, by 0.47 eV an atom; and MoO2 after O2, by 1.53 eV an atom; and MoO2 after H2, by 0.13 eV an atom. The model keeps such atoms on top, for another dose to remove, so a real film may be less pure, or that solid. As the precursor lands, a ligand already lets go of much of its hold on the metal, so its binding includes that, and its first barriers aren't those of the whole molecule. Whether a search finds such a form is partly chance, and can make similar precursors' binding differ by over 2 eV. The precursor's carbon has no sink in the model's main runs, so any that stays shuts the face, and limits the growth by assumption. A lack of deposition by the precursor alone, or a window's upper end, is therefore no sign that it's stable. In the other limit, if its carbon can also become graphite with no barrier, which may be too easy, the precursor alone first goes on depositing at 225 °C in rev-vdW-DF2. Near or below the simulated amounts of O*, DFT's layers rebuild the face or react, so their saturation is unsure, and a real face may go on reacting.", "optB88-vdW": 648.0}, {"member": "Mo(CH2CHCH2)Cp(CO)2", "note": "With shared crowding, none. How much of it would form wasn't calculated. At 375 °C rev-vdW-DF2 favours solid C after Mo(CH2CHCH2)Cp(CO)2, by 0.68 eV an atom; and MoO2 after O2, by 1.53 eV an atom; and Mo2C after H2, by 0.07 eV an atom. The model keeps such atoms on top, for another dose to remove, so a real film may be less pure, or that solid. As the precursor lands, a ligand already lets go of much of its hold on the metal, so its binding includes that, and its first barriers aren't those of the whole molecule. Whether a search finds such a form is partly chance, and can make similar precursors' binding differ by over 2 eV. The precursor's carbon has no sink in the model's main runs, so any that stays shuts the face, and limits the growth by assumption. A lack of deposition by the precursor alone, or a window's upper end, is therefore no sign that it's stable. In the other limit, if its carbon can also become graphite with no barrier, which may be too easy, the precursor alone first goes on depositing at 525 °C in rev-vdW-DF2. At 200 °C in r²SCAN+rVV10 the cycles don't settle, but swing, and their mean is given. Such swings need the model's uniform layer, and may not be real. Near or below the simulated amounts of O*, DFT's layers rebuild the face or react, so their saturation is unsure, and a real face may go on reacting.", "r²SCAN+rVV10": 673.0, "RPBE": 548.0}, {"member": "Mo(CH2CHCHCH2)3", "note": "With shared crowding, none. How much of it would form wasn't calculated. At 375 °C rev-vdW-DF2 favours solid C after Mo(CH2CHCHCH2)3, by 0.57 eV an atom; and MoO2 after O2, by 1.53 eV an atom; and MoO2 after H2, by 0.14 eV an atom. The model keeps such atoms on top, for another dose to remove, so a real film may be less pure, or that solid. As the precursor lands, a ligand already lets go of much of its hold on the metal, so its binding includes that, and its first barriers aren't those of the whole molecule. Whether a search finds such a form is partly chance, and can make similar precursors' binding differ by over 2 eV. The precursor's carbon has no sink in the model's main runs, so any that stays shuts the face, and limits the growth by assumption. A lack of deposition by the precursor alone, or a window's upper end, is therefore no sign that it's stable. In the other limit, if its carbon can also become graphite with no barrier, which may be too easy, the precursor alone first goes on depositing at 125 °C in rev-vdW-DF2. Near or below the simulated amounts of O*, DFT's layers rebuild the face or react, so their saturation is unsure, and a real face may go on reacting.", "r²SCAN+rVV10": 673.0, "optB88-vdW": 648.0}, {"member": "Mo(CO)6", "note": "How much of it would form wasn't calculated. The precursor's carbon has no sink in the model's main runs, so any that stays shuts the face, and limits the growth by assumption. A lack of deposition by the precursor alone, or a window's upper end, is therefore no sign that it's stable. In the other limit, if its carbon can also become graphite with no barrier, which may be too easy, the precursor alone first goes on depositing at 125 °C in rev-vdW-DF2. Near or below the simulated amounts of O*, DFT's layers rebuild the face or react, so their saturation is unsure, and a real face may go on reacting."}, {"member": "Mo(N(CH3)2)4", "note": "With shared crowding, none. At 525 °C rev-vdW-DF2 favours solid MoC after Mo(N(CH3)2)4, by 0.30 eV an atom; and MoO2 after O2, by 1.41 eV an atom. The model keeps such atoms on top, for another dose to remove, so a real film may be less pure, or that solid. The precursor's carbon has no sink in the model's main runs, so any that stays shuts the face, and limits the growth by assumption. A lack of deposition by the precursor alone, or a window's upper end, is therefore no sign that it's stable. In the other limit, if its carbon can also become graphite with no barrier, which may be too easy, the precursor alone first goes on depositing at 525 °C in rev-vdW-DF2. Near or below the simulated amounts of O*, DFT's layers rebuild the face or react, so their saturation is unsure, and a real face may go on reacting.", "r²SCAN+rVV10": 848.0, "optB88-vdW": 798.0}, {"member": "Mo(PF3)6", "note": "Near or below the simulated amounts of O*, DFT's layers rebuild the face or react, so their saturation is unsure, and a real face may go on reacting."}, {"member": "Mo(PhEt)2", "note": "With shared crowding, none. How much of it would form wasn't calculated. At 375 °C rev-vdW-DF2 favours solid C after Mo(PhEt)2, by 0.50 eV an atom; and MoO2 after O2, by 1.53 eV an atom; and MoO2 after H2, by 0.14 eV an atom. The model keeps such atoms on top, for another dose to remove, so a real film may be less pure, or that solid. The precursor's carbon has no sink in the model's main runs, so any that stays shuts the face, and limits the growth by assumption. A lack of deposition by the precursor alone, or a window's upper end, is therefore no sign that it's stable. In the other limit, if its carbon can also become graphite with no barrier, which may be too easy, the precursor alone first goes on depositing at 200 °C in rev-vdW-DF2. Near or below the simulated amounts of O*, DFT's layers rebuild the face or react, so their saturation is unsure, and a real face may go on reacting.", "r²SCAN+rVV10": 673.0, "optB88-vdW": 648.0}, {"member": "Mo(PhMe)2", "note": "With shared crowding, none. How much of it would form wasn't calculated. At 375 °C rev-vdW-DF2 favours solid C after Mo(PhMe)2, by 0.43 eV an atom; and MoO2 after O2, by 1.53 eV an atom; and MoO2 after H2, by 0.14 eV an atom. The model keeps such atoms on top, for another dose to remove, so a real film may be less pure, or that solid. Its outcome depends on steps whose tops weren't found. The precursor's carbon has no sink in the model's main runs, so any that stays shuts the face, and limits the growth by assumption. A lack of deposition by the precursor alone, or a window's upper end, is therefore no sign that it's stable. Near or below the simulated amounts of O*, DFT's layers rebuild the face or react, so their saturation is unsure, and a real face may go on reacting.", "r²SCAN+rVV10": 673.0, "optB88-vdW": 648.0}, {"member": "Mo(acac)3", "note": "With shared crowding, none. How much of it would form wasn't calculated. As the precursor lands, a ligand already lets go of much of its hold on the metal, so its binding includes that, and its first barriers aren't those of the whole molecule. Whether a search finds such a form is partly chance, and can make similar precursors' binding differ by over 2 eV. The precursor's carbon has no sink in the model's main runs, so any that stays shuts the face, and limits the growth by assumption. A lack of deposition by the precursor alone, or a window's upper end, is therefore no sign that it's stable. In the other limit, if its carbon can also become graphite with no barrier, which may be too easy, the precursor alone first goes on depositing at 625 °C in rev-vdW-DF2. Near or below the simulated amounts of O*, DFT's layers rebuild the face or react, so their saturation is unsure, and a real face may go on reacting.", "r²SCAN+rVV10": 723.0, "optB88-vdW": 723.0}, {"member": "MoBr4", "note": "The cycles already deposit from 748 K in optB88-vdW (solid MoBr2), and only the favouring of that solid keeps this from counting. How much of it would form wasn't calculated. Up to 400 °C the film is etched as MoOBr3 in only some functionals (375 to 400 °C in RPBE), so that may be their error. Near or below the simulated amounts of O*, DFT's layers rebuild the face or react, so their saturation is unsure, and a real face may go on reacting.", "r²SCAN+rVV10": 848.0, "optB88-vdW": 773.0}, {"member": "MoCl4", "note": "Up to 400 °C the film is etched as MoOCl3 in only some functionals (400 °C in RPBE), so that may be their error. Near or below the simulated amounts of O*, DFT's layers rebuild the face or react, so their saturation is unsure, and a real face may go on reacting."}, {"member": "MoCl5", "note": "MoCl4 leaves as fast as its vapour pressure in the model allows at 50 °C in optB88-vdW. That rate is an upper bound, and the pressure can be several powers of ten off, so any etching, onset or end of growth there is unsure. Near or below the simulated amounts of O*, DFT's layers rebuild the face or react, so their saturation is unsure, and a real face may go on reacting."}, {"member": "MoCp(CO)2(NO)", "note": "With shared crowding, none. How much of it would form wasn't calculated. At 375 °C, in most or all of the last cycles, rev-vdW-DF2 favours solid C after MoCp(CO)2(NO), by 0.91 eV an atom; and MoO2 after O2, by 1.53 eV an atom. The model keeps such atoms on top, for another dose to remove, so a real film may be less pure, or that solid. The precursor's carbon has no sink in the model's main runs, so any that stays shuts the face, and limits the growth by assumption. A lack of deposition by the precursor alone, or a window's upper end, is therefore no sign that it's stable. In the other limit, if its carbon can also become graphite with no barrier, which may be too easy, the precursor alone first goes on depositing at 575 °C in rev-vdW-DF2. At 375 to 400 °C in rev-vdW-DF2; 375 to 400 °C in r²SCAN+rVV10; 325 °C in optB88-vdW; 325 °C in RPBE the cycles don't settle, but swing, and their mean is given. Such swings need the model's uniform layer, and may not be real. Near or below the simulated amounts of O*, DFT's layers rebuild the face or react, so their saturation is unsure, and a real face may go on reacting.", "r²SCAN+rVV10": 673.0}, {"member": "MoCp2Cl2", "note": "With shared crowding, none. At 575 °C rev-vdW-DF2 favours solid C after MoCp2Cl2, by 0.41 eV an atom; and MoO2 after O2, by 1.37 eV an atom. The model keeps such atoms on top, for another dose to remove, so a real film may be less pure, or that solid. As the precursor lands, a ligand already lets go of much of its hold on the metal, so its binding includes that, and its first barriers aren't those of the whole molecule. Whether a search finds such a form is partly chance, and can make similar precursors' binding differ by over 2 eV. The precursor's carbon has no sink in the model's main runs, so any that stays shuts the face, and limits the growth by assumption. A lack of deposition by the precursor alone, or a window's upper end, is therefore no sign that it's stable. In the other limit, if its carbon can also become graphite with no barrier, which may be too easy, the precursor alone first goes on depositing at 400 °C in rev-vdW-DF2. Near or below the simulated amounts of O*, DFT's layers rebuild the face or react, so their saturation is unsure, and a real face may go on reacting.", "r²SCAN+rVV10": 923.0, "optB88-vdW": 848.0}, {"member": "MoH2(EtCp)2", "note": "With shared crowding, none. How much of it would form wasn't calculated. At 400 °C rev-vdW-DF2 favours solid C after MoH2(EtCp)2, by 0.52 eV an atom; and MoO2 after O2, by 1.51 eV an atom; and MoO2 after H2, by 0.09 eV an atom. The model keeps such atoms on top, for another dose to remove, so a real film may be less pure, or that solid. As the precursor lands, a ligand already lets go of much of its hold on the metal, so its binding includes that, and its first barriers aren't those of the whole molecule. Whether a search finds such a form is partly chance, and can make similar precursors' binding differ by over 2 eV. The precursor's carbon has no sink in the model's main runs, so any that stays shuts the face, and limits the growth by assumption. A lack of deposition by the precursor alone, or a window's upper end, is therefore no sign that it's stable. In the other limit, if its carbon can also become graphite with no barrier, which may be too easy, the precursor alone first goes on depositing at 200 °C in rev-vdW-DF2. Near or below the simulated amounts of O*, DFT's layers rebuild the face or react, so their saturation is unsure, and a real face may go on reacting.", "r²SCAN+rVV10": 698.0, "optB88-vdW": 673.0}, {"member": "MoH2Cp2", "note": "With shared crowding, none. The cycles already deposit from 473 K in rev-vdW-DF2 (solid MoO2), 373 K in r²SCAN+rVV10 (solid MoO2), 473 K in optB88-vdW (solid MoO2) and 448 K in RPBE (solid Mo4O11), and only the favouring of that solid keeps this from counting. How much of it would form wasn't calculated. At 400 °C rev-vdW-DF2 favours solid C after MoH2Cp2, by 1.32 eV an atom; and MoO2 after O2, by 1.51 eV an atom; and MoO2 after H2, by 0.09 eV an atom. The model keeps such atoms on top, for another dose to remove, so a real film may be less pure, or that solid. As the precursor lands, a ligand already lets go of much of its hold on the metal, so its binding includes that, and its first barriers aren't those of the whole molecule. Whether a search finds such a form is partly chance, and can make similar precursors' binding differ by over 2 eV. The precursor's carbon has no sink in the model's main runs, so any that stays shuts the face, and limits the growth by assumption. A lack of deposition by the precursor alone, or a window's upper end, is therefore no sign that it's stable. In the other limit, if its carbon can also become graphite with no barrier, which may be too easy, the precursor alone first goes on depositing at 75 °C in rev-vdW-DF2. At 125 °C in r²SCAN+rVV10 the cycles don't settle, but swing, and their mean is given. Such swings need the model's uniform layer, and may not be real. Near or below the simulated amounts of O*, DFT's layers rebuild the face or react, so their saturation is unsure, and a real face may go on reacting.", "r²SCAN+rVV10": 698.0, "optB88-vdW": 673.0}, {"member": "MoHCp(CO)3", "note": "With shared crowding, none. The cycles already deposit from 498 K in rev-vdW-DF2 (solid MoO2), 523 K in r²SCAN+rVV10 (solid MoO2), 498 K in optB88-vdW (solid MoO2) and 473 K in RPBE (solid Mo4O11), and only the favouring of that solid keeps this from counting. How much of it would form wasn't calculated. At 375 °C rev-vdW-DF2 favours solid C after MoHCp(CO)3, by 1.28 eV an atom; and MoO2 after O2, by 1.53 eV an atom; and MoO2 after H2, by 0.14 eV an atom. The model keeps such atoms on top, for another dose to remove, so a real film may be less pure, or that solid. The precursor's carbon has no sink in the model's main runs, so any that stays shuts the face, and limits the growth by assumption. A lack of deposition by the precursor alone, or a window's upper end, is therefore no sign that it's stable. In the other limit, if its carbon can also become graphite with no barrier, which may be too easy, the precursor alone first goes on depositing at 250 °C in rev-vdW-DF2. Growth counts as self-limited at 250 to 650 °C in RPBE, though it's unlimited at a lower temperature. Only thresholds tell the two apart, so it may still rise in step with the dose. At 250 °C in r²SCAN+rVV10 the cycles don't settle, but swing, and their mean is given. Such swings need the model's uniform layer, and may not be real. Near or below the simulated amounts of O*, DFT's layers rebuild the face or react, so their saturation is unsure, and a real face may go on reacting.", "r²SCAN+rVV10": 673.0, "optB88-vdW": 648.0}, {"member": "MoI4", "note": "With shared crowding, none. MoI3 leaves as fast as its vapour pressure in the model allows at 400 to 425 °C in rev-vdW-DF2; 425 to 525 °C in r²SCAN+rVV10; 425 to 450 °C in optB88-vdW. That rate is an upper bound, and the pressure can be several powers of ten off, so any etching, onset or end of growth there is unsure. In rev-vdW-DF2 MoI4's dose is over 10,000 times its vapour pressure at 50 to 75 °C, so it would probably just condense there. The model doesn't let it, so any growth there may be false. Near or below the simulated amounts of O*, DFT's layers rebuild the face or react, so their saturation is unsure, and a real face may go on reacting.", "r²SCAN+rVV10": 748.0, "optB88-vdW": 773.0, "RPBE": 748.0}, {"member": "MoO2(acac)2", "note": "With shared crowding, none. At 600 °C rev-vdW-DF2 favours solid MoO2 after O2, by 1.35 eV an atom. The model keeps such atoms on top, for another dose to remove, so a real film may be less pure, or that solid. The precursor's carbon has no sink in the model's main runs, so any that stays shuts the face, and limits the growth by assumption. A lack of deposition by the precursor alone, or a window's upper end, is therefore no sign that it's stable. In the other limit, if its carbon can also become graphite with no barrier, which may be too easy, the precursor alone first goes on depositing at 625 °C in rev-vdW-DF2. Near or below the simulated amounts of O*, DFT's layers rebuild the face or react, so their saturation is unsure, and a real face may go on reacting.", "optB88-vdW": 873.0}, {"member": "MoO2Br2", "note": "Near or below the simulated amounts of O*, DFT's layers rebuild the face or react, so their saturation is unsure, and a real face may go on reacting."}, {"member": "MoO2Cl2", "note": "Near or below the simulated amounts of O*, DFT's layers rebuild the face or react, so their saturation is unsure, and a real face may go on reacting."}, {"member": "MoO2I2", "note": "In rev-vdW-DF2 MoO2I2's dose is over 10,000 times its vapour pressure at 50 to 75 °C, so it would probably just condense there. The model doesn't let it, so any growth there may be false. Near or below the simulated amounts of O*, DFT's layers rebuild the face or react, so their saturation is unsure, and a real face may go on reacting."}, {"member": "MoOCl3", "note": "MoCl3 or MoCl4 or MoOCl2 leaves as fast as its vapour pressure in the model allows at 50 to 150 and 350 to 375 °C in optB88-vdW. That rate is an upper bound, and the pressure can be several powers of ten off, so any etching, onset or end of growth there is unsure. Near or below the simulated amounts of O*, DFT's layers rebuild the face or react, so their saturation is unsure, and a real face may go on reacting."}, {"member": "MoOCl4", "note": "Near or below the simulated amounts of O*, DFT's layers rebuild the face or react, so their saturation is unsure, and a real face may go on reacting."}]}, {"quantity": "the lowest temperature at which the precursor by itself goes on depositing its metal, or a carbide, nitride, oxide or phosphide of it, in K", "methods_and_checks": ["Our own mean-field simulations of thermal ALD on one face of the film, every 25 °C from 50 to 650 °C, with rate constants from plane-wave DFT: rev-vdW-DF2's structures and vibrations, and each functional's single points. The model has only the film's own surface and buries free carbon only where a quantity says so, so it can miss the decomposition that ends a real window. It assumes that by-products never return, so that an uphill cycle can run, that a dose of Si or B limits itself, and that just one layer of a compound film can react in a cycle, and mixes freely. It also assumes that H and a co-reactant's own species don't crowd the precursor's, though in DFT's layers they do. Many windows rest on that, so a note gives rev-vdW-DF2's value with shared crowding where it differs. Each cycle has its own list of steps, whose choice can change a carbon-bearing precursor's growth hundreds of times, and decide whether there is any. A full layer can jam, since a step's products need their whole size in it, which can give a false lack of growth. Growth can be very sensitive to those sizes: making one residue 7% smaller cut one cycle's a hundredfold, and giving fragments that differ only in H their own sizes, in place of one, moved some onsets by over 200 K, in several functionals alike. Growth counts as the film's where it's near its composition, the precursor doesn't go on depositing with its residues, and no one foreign solid stays favoured, with over one atom a nm² of its foreign elements on the face, through all the doses (in unlimited growth, the precursor's) of the last cycle, or of most of the last ones where they swing. One usually is after some dose, so a real film may be impure. Growth doesn't count as self-limited where a longer dose of the precursor, or of a co-reactant with Al or Zn, was found to raise the deposit steeply, to several layers. All four functionals put every checked deposition from a halide, a carbonyl or RuO4 too far uphill, by about half of its enthalpy's mean size, so a lack of growth, or etching, may be false even where they agree. This model missed our pass mark against published processes (70% of each outcome right, and temperatures within 50 K, better than guessing their median and 75% in order). So did an earlier version, whose cases guided its changes. It ran at its own doses, on flat faces, and is fitted to no case, but wasn't built blind to any. Growth counted, self-limited or not, at any temperature that the paper tried, unless one foreign solid stayed favoured. The figures are rev-vdW-DF2's. Its new cases are too few for a pass. Of 6 processes that grew the metal, it grew it in 3, but all of those are just old cases with one more dose. In 6 that grew an oxide or a nitride, it grew no metal, but nothing else either. For 7 precursors, its temperatures of decomposition were a mean 219 K from the published ones (42% of the absolute temperature; +162 K with its sign), or 120 K (23%; +40 K) if their carbon can become graphite, against 85 K for guessing their median. Many of the published ones are only upper bounds, and one is disputed. On the old cases, which are no test of the changes, it grew the metal in 19 of the 24 that did (RPBE in 4, and rev-vdW-DF2 in 2 if every adsorbate crowds every other), and wrongly in 3 of the 11 that didn't. It was off by 78 K (16%; +58 K) in 18 lowest reported temperatures of growth, against 47 K for guessing, and by 267 K (50%; +255 K) in 8 of decomposition, or 126 K (24%; +37 K) with graphite, against 86 K. Temperatures outside 50 to 650 °C count as those ends, and without graphite 9 of the 15 precursors didn't decompose below 650 °C. Most of the processes that grew the metal burn the ligands of Ru, Rh or Ir, and none confirms the model's growth from a chloride, or of a silicide or an aluminide. The model also missed our pass mark on published processes for Co, Cu, Ni, Pt, W and four nitrides, with no silicide or aluminide among them. They were listed beforehand, but the model was then changed after runs on closely related cycles, and a few weren't calculated. In rev-vdW-DF2 it grew the metal in 13 of 15 that did (7 if every adsorbate crowds every other, and 4 in RPBE), though two of those were only a Cu precursor's own decomposition. The count stayed at 13 until more of nitrogen's steps were added, which made it 14, but that came after these results had been seen, so the gain is no test. It grew the metal in just 2 of 12 more that had been set aside as poorer tests. It grew a conducting nitride in 2 of 10 that did, and only from 450 °C. Of 28 that gave an oxide, another nitride or nothing, it wrongly grew the conductor in 11 (4 with that crowding), and nothing in 14. With O₂ or O₃ as the only co-reactant, all 12 processes of Co, Cu, Ni and W really gave oxides, but it gave the metal in 7. It was off by a mean 122 K (23% of the absolute temperature; +89 K with its sign) in 11 lowest reported temperatures of growth, most of all on the nitrides, against 79 K for guessing their median. In 11 temperatures of decomposition, many only bounds and none on Cu or Ni, it was off by 264 K (51%; +264 K), or 135 K (26%; +84 K) with graphite, against 66 K. Those figures count as 650 °C the 2 that didn't grow below that, and the 7 that didn't decompose (1 with graphite)."], "members": [{"member": "Mo((CH3)3CN)2(N(CH3)2)2", "note": "No temperature can be given in rev-vdW-DF2, r²SCAN+rVV10, optB88-vdW and RPBE. The precursor's carbon has no sink in the model's main runs, so any that stays shuts the face, and limits the growth by assumption. A lack of deposition by the precursor alone, or a window's upper end, is therefore no sign that it's stable. In the other limit, if its carbon can also become graphite with no barrier, which may be too easy, the precursor alone first goes on depositing at 550 °C in rev-vdW-DF2."}, {"member": "Mo((CH3)3CN)2Cl2", "note": "No temperature can be given in rev-vdW-DF2, r²SCAN+rVV10, optB88-vdW and RPBE. The precursor's carbon has no sink in the model's main runs, so any that stays shuts the face, and limits the growth by assumption. A lack of deposition by the precursor alone, or a window's upper end, is therefore no sign that it's stable. In the other limit, if its carbon can also become graphite with no barrier, which may be too easy, the precursor alone first goes on depositing at 625 °C in rev-vdW-DF2."}, {"member": "Mo(C6H6)(CO)3", "note": "The precursor's carbon has no sink in the model's main runs, so any that stays shuts the face, and limits the growth by assumption. A lack of deposition by the precursor alone, or a window's upper end, is therefore no sign that it's stable. In the other limit, if its carbon can also become graphite with no barrier, which may be too easy, the precursor alone first goes on depositing at 225 °C in rev-vdW-DF2. Near or below the simulated amounts of O*, DFT's layers rebuild the face or react, so their saturation is unsure, and a real face may go on reacting.", "rev-vdW-DF2": 648.0, "optB88-vdW": 523.0, "RPBE": 398.0}, {"member": "Mo(C6H6)2", "note": "Perhaps lower in RPBE. At 225 °C in RPBE the deposit rises in step with the precursor's dose, though the precursor alone deposits almost nothing. That run has only the shared steps, and may crowd the precursor's own O, N or Si differently, so either result may be false. The precursor's carbon has no sink in the model's main runs, so any that stays shuts the face, and limits the growth by assumption. A lack of deposition by the precursor alone, or a window's upper end, is therefore no sign that it's stable. In the other limit, if its carbon can also become graphite with no barrier, which may be too easy, the precursor alone first goes on depositing at 150 °C in rev-vdW-DF2."}, {"member": "Mo(CH2CHCH2)4", "note": "No temperature can be given in rev-vdW-DF2, r²SCAN+rVV10, optB88-vdW and RPBE. As the precursor lands, a ligand already lets go of much of its hold on the metal, so its binding includes that, and its first barriers aren't those of the whole molecule. Whether a search finds such a form is partly chance, and can make similar precursors' binding differ by over 2 eV. The precursor's carbon has no sink in the model's main runs, so any that stays shuts the face, and limits the growth by assumption. A lack of deposition by the precursor alone, or a window's upper end, is therefore no sign that it's stable. In the other limit, if its carbon can also become graphite with no barrier, which may be too easy, the precursor alone first goes on depositing at 225 °C in rev-vdW-DF2."}, {"member": "Mo(CH2CHCH2)Cp(CO)2", "note": "No temperature can be given in rev-vdW-DF2, r²SCAN+rVV10, optB88-vdW and RPBE. As the precursor lands, a ligand already lets go of much of its hold on the metal, so its binding includes that, and its first barriers aren't those of the whole molecule. Whether a search finds such a form is partly chance, and can make similar precursors' binding differ by over 2 eV. The precursor's carbon has no sink in the model's main runs, so any that stays shuts the face, and limits the growth by assumption. A lack of deposition by the precursor alone, or a window's upper end, is therefore no sign that it's stable. In the other limit, if its carbon can also become graphite with no barrier, which may be too easy, the precursor alone first goes on depositing at 525 °C in rev-vdW-DF2. Near or below the simulated amounts of O*, DFT's layers rebuild the face or react, so their saturation is unsure, and a real face may go on reacting."}, {"member": "Mo(CH2CHCHCH2)3", "note": "No temperature can be given in rev-vdW-DF2, r²SCAN+rVV10, optB88-vdW and RPBE. As the precursor lands, a ligand already lets go of much of its hold on the metal, so its binding includes that, and its first barriers aren't those of the whole molecule. Whether a search finds such a form is partly chance, and can make similar precursors' binding differ by over 2 eV. The precursor's carbon has no sink in the model's main runs, so any that stays shuts the face, and limits the growth by assumption. A lack of deposition by the precursor alone, or a window's upper end, is therefore no sign that it's stable. In the other limit, if its carbon can also become graphite with no barrier, which may be too easy, the precursor alone first goes on depositing at 125 °C in rev-vdW-DF2."}, {"member": "Mo(CO)6", "note": "Perhaps lower in RPBE. The precursor's carbon has no sink in the model's main runs, so any that stays shuts the face, and limits the growth by assumption. A lack of deposition by the precursor alone, or a window's upper end, is therefore no sign that it's stable. In the other limit, if its carbon can also become graphite with no barrier, which may be too easy, the precursor alone first goes on depositing at 125 °C in rev-vdW-DF2. Near or below the simulated amounts of O*, DFT's layers rebuild the face or react, so their saturation is unsure, and a real face may go on reacting.", "rev-vdW-DF2": 398.0, "optB88-vdW": 398.0}, {"member": "Mo(N(CH3)2)4", "note": "No temperature can be given in rev-vdW-DF2, r²SCAN+rVV10, optB88-vdW and RPBE. The precursor's carbon has no sink in the model's main runs, so any that stays shuts the face, and limits the growth by assumption. A lack of deposition by the precursor alone, or a window's upper end, is therefore no sign that it's stable. In the other limit, if its carbon can also become graphite with no barrier, which may be too easy, the precursor alone first goes on depositing at 525 °C in rev-vdW-DF2."}, {"member": "Mo(PF3)6"}, {"member": "Mo(PhEt)2", "note": "No temperature can be given in r²SCAN+rVV10 and RPBE. The precursor's carbon has no sink in the model's main runs, so any that stays shuts the face, and limits the growth by assumption. A lack of deposition by the precursor alone, or a window's upper end, is therefore no sign that it's stable. In the other limit, if its carbon can also become graphite with no barrier, which may be too easy, the precursor alone first goes on depositing at 200 °C in rev-vdW-DF2.", "rev-vdW-DF2": 923.0, "optB88-vdW": 898.0}, {"member": "Mo(PhMe)2", "note": "No temperature can be given in rev-vdW-DF2, r²SCAN+rVV10, optB88-vdW and RPBE. Its outcome depends on steps whose tops weren't found. The precursor's carbon has no sink in the model's main runs, so any that stays shuts the face, and limits the growth by assumption. A lack of deposition by the precursor alone, or a window's upper end, is therefore no sign that it's stable."}, {"member": "Mo(acac)3", "note": "No temperature can be given in rev-vdW-DF2, r²SCAN+rVV10, optB88-vdW and RPBE. As the precursor lands, a ligand already lets go of much of its hold on the metal, so its binding includes that, and its first barriers aren't those of the whole molecule. Whether a search finds such a form is partly chance, and can make similar precursors' binding differ by over 2 eV. The precursor's carbon has no sink in the model's main runs, so any that stays shuts the face, and limits the growth by assumption. A lack of deposition by the precursor alone, or a window's upper end, is therefore no sign that it's stable. In the other limit, if its carbon can also become graphite with no barrier, which may be too easy, the precursor alone first goes on depositing at 625 °C in rev-vdW-DF2. Near or below the simulated amounts of O*, DFT's layers rebuild the face or react, so their saturation is unsure, and a real face may go on reacting."}, {"member": "MoBr4", "note": "None up to 923 K in RPBE.", "rev-vdW-DF2": 723.0, "r²SCAN+rVV10": 823.0, "optB88-vdW": 748.0}, {"member": "MoCl4"}, {"member": "MoCl5", "note": "MoCl4 leaves as fast as its vapour pressure in the model allows at 50 °C in optB88-vdW. That rate is an upper bound, and the pressure can be several powers of ten off, so any etching, onset or end of growth there is unsure."}, {"member": "MoCp(CO)2(NO)", "note": "No temperature can be given in rev-vdW-DF2, r²SCAN+rVV10, optB88-vdW and RPBE. The precursor's carbon has no sink in the model's main runs, so any that stays shuts the face, and limits the growth by assumption. A lack of deposition by the precursor alone, or a window's upper end, is therefore no sign that it's stable. In the other limit, if its carbon can also become graphite with no barrier, which may be too easy, the precursor alone first goes on depositing at 575 °C in rev-vdW-DF2. Near or below the simulated amounts of O*, DFT's layers rebuild the face or react, so their saturation is unsure, and a real face may go on reacting."}, {"member": "MoCp2Cl2", "note": "No temperature can be given in rev-vdW-DF2, r²SCAN+rVV10, optB88-vdW and RPBE. As the precursor lands, a ligand already lets go of much of its hold on the metal, so its binding includes that, and its first barriers aren't those of the whole molecule. Whether a search finds such a form is partly chance, and can make similar precursors' binding differ by over 2 eV. The precursor's carbon has no sink in the model's main runs, so any that stays shuts the face, and limits the growth by assumption. A lack of deposition by the precursor alone, or a window's upper end, is therefore no sign that it's stable. In the other limit, if its carbon can also become graphite with no barrier, which may be too easy, the precursor alone first goes on depositing at 400 °C in rev-vdW-DF2."}, {"member": "MoH2(EtCp)2", "note": "No temperature can be given in rev-vdW-DF2, r²SCAN+rVV10 and optB88-vdW. As the precursor lands, a ligand already lets go of much of its hold on the metal, so its binding includes that, and its first barriers aren't those of the whole molecule. Whether a search finds such a form is partly chance, and can make similar precursors' binding differ by over 2 eV. The precursor's carbon has no sink in the model's main runs, so any that stays shuts the face, and limits the growth by assumption. A lack of deposition by the precursor alone, or a window's upper end, is therefore no sign that it's stable. In the other limit, if its carbon can also become graphite with no barrier, which may be too easy, the precursor alone first goes on depositing at 200 °C in rev-vdW-DF2.", "RPBE": 398.0}, {"member": "MoH2Cp2", "note": "No temperature can be given in rev-vdW-DF2, r²SCAN+rVV10, optB88-vdW and RPBE. As the precursor lands, a ligand already lets go of much of its hold on the metal, so its binding includes that, and its first barriers aren't those of the whole molecule. Whether a search finds such a form is partly chance, and can make similar precursors' binding differ by over 2 eV. The precursor's carbon has no sink in the model's main runs, so any that stays shuts the face, and limits the growth by assumption. A lack of deposition by the precursor alone, or a window's upper end, is therefore no sign that it's stable. In the other limit, if its carbon can also become graphite with no barrier, which may be too easy, the precursor alone first goes on depositing at 75 °C in rev-vdW-DF2."}, {"member": "MoHCp(CO)3", "note": "No temperature can be given in rev-vdW-DF2, r²SCAN+rVV10 and optB88-vdW. The precursor's carbon has no sink in the model's main runs, so any that stays shuts the face, and limits the growth by assumption. A lack of deposition by the precursor alone, or a window's upper end, is therefore no sign that it's stable. In the other limit, if its carbon can also become graphite with no barrier, which may be too easy, the precursor alone first goes on depositing at 250 °C in rev-vdW-DF2. Near or below the simulated amounts of O*, DFT's layers rebuild the face or react, so their saturation is unsure, and a real face may go on reacting.", "RPBE": 523.0}, {"member": "MoI4", "note": "MoI3 leaves as fast as its vapour pressure in the model allows at 400 to 425 °C in rev-vdW-DF2; 425 to 525 °C in r²SCAN+rVV10; 425 to 450 °C in optB88-vdW. That rate is an upper bound, and the pressure can be several powers of ten off, so any etching, onset or end of growth there is unsure. In rev-vdW-DF2 MoI4's dose is over 10,000 times its vapour pressure at 50 to 75 °C, so it would probably just condense there. The model doesn't let it, so any growth there may be false.", "rev-vdW-DF2": 523.0, "optB88-vdW": 548.0, "RPBE": 448.0}, {"member": "MoO2(acac)2", "note": "No temperature can be given in rev-vdW-DF2, r²SCAN+rVV10, optB88-vdW and RPBE. The precursor's carbon has no sink in the model's main runs, so any that stays shuts the face, and limits the growth by assumption. A lack of deposition by the precursor alone, or a window's upper end, is therefore no sign that it's stable. In the other limit, if its carbon can also become graphite with no barrier, which may be too easy, the precursor alone first goes on depositing at 625 °C in rev-vdW-DF2. Near or below the simulated amounts of O*, DFT's layers rebuild the face or react, so their saturation is unsure, and a real face may go on reacting."}, {"member": "MoO2Br2", "note": "Near or below the simulated amounts of O*, DFT's layers rebuild the face or react, so their saturation is unsure, and a real face may go on reacting."}, {"member": "MoO2Cl2", "note": "Near or below the simulated amounts of O*, DFT's layers rebuild the face or react, so their saturation is unsure, and a real face may go on reacting."}, {"member": "MoO2I2", "note": "In rev-vdW-DF2 MoO2I2's dose is over 10,000 times its vapour pressure at 50 to 75 °C, so it would probably just condense there. The model doesn't let it, so any growth there may be false. Near or below the simulated amounts of O*, DFT's layers rebuild the face or react, so their saturation is unsure, and a real face may go on reacting."}, {"member": "MoOCl3", "note": "MoCl3 or MoCl4 or MoOCl2 leaves as fast as its vapour pressure in the model allows at 50 to 150 and 350 to 375 °C in optB88-vdW. That rate is an upper bound, and the pressure can be several powers of ten off, so any etching, onset or end of growth there is unsure. Near or below the simulated amounts of O*, DFT's layers rebuild the face or react, so their saturation is unsure, and a real face may go on reacting.", "rev-vdW-DF2": 648.0}, {"member": "MoOCl4", "note": "Near or below the simulated amounts of O*, DFT's layers rebuild the face or react, so their saturation is unsure, and a real face may go on reacting."}]}, {"quantity": "the lowest temperature at which one dose of the precursor by itself leaves a C atom a nm² in broken ligands, in K", "methods_and_checks": ["Our own mean-field simulations of thermal ALD on one face of the film, every 25 °C from 50 to 650 °C, with rate constants from plane-wave DFT: rev-vdW-DF2's structures and vibrations, and each functional's single points. The model has only the film's own surface and buries free carbon only where a quantity says so, so it can miss the decomposition that ends a real window. It assumes that by-products never return, so that an uphill cycle can run, that a dose of Si or B limits itself, and that just one layer of a compound film can react in a cycle, and mixes freely. It also assumes that H and a co-reactant's own species don't crowd the precursor's, though in DFT's layers they do. Many windows rest on that, so a note gives rev-vdW-DF2's value with shared crowding where it differs. Each cycle has its own list of steps, whose choice can change a carbon-bearing precursor's growth hundreds of times, and decide whether there is any. A full layer can jam, since a step's products need their whole size in it, which can give a false lack of growth. Growth can be very sensitive to those sizes: making one residue 7% smaller cut one cycle's a hundredfold, and giving fragments that differ only in H their own sizes, in place of one, moved some onsets by over 200 K, in several functionals alike. Growth counts as the film's where it's near its composition, the precursor doesn't go on depositing with its residues, and no one foreign solid stays favoured, with over one atom a nm² of its foreign elements on the face, through all the doses (in unlimited growth, the precursor's) of the last cycle, or of most of the last ones where they swing. One usually is after some dose, so a real film may be impure. Growth doesn't count as self-limited where a longer dose of the precursor, or of a co-reactant with Al or Zn, was found to raise the deposit steeply, to several layers. All four functionals put every checked deposition from a halide, a carbonyl or RuO4 too far uphill, by about half of its enthalpy's mean size, so a lack of growth, or etching, may be false even where they agree. This model missed our pass mark against published processes (70% of each outcome right, and temperatures within 50 K, better than guessing their median and 75% in order). So did an earlier version, whose cases guided its changes. It ran at its own doses, on flat faces, and is fitted to no case, but wasn't built blind to any. Growth counted, self-limited or not, at any temperature that the paper tried, unless one foreign solid stayed favoured. The figures are rev-vdW-DF2's. Its new cases are too few for a pass. Of 6 processes that grew the metal, it grew it in 3, but all of those are just old cases with one more dose. In 6 that grew an oxide or a nitride, it grew no metal, but nothing else either. For 7 precursors, its temperatures of decomposition were a mean 219 K from the published ones (42% of the absolute temperature; +162 K with its sign), or 120 K (23%; +40 K) if their carbon can become graphite, against 85 K for guessing their median. Many of the published ones are only upper bounds, and one is disputed. On the old cases, which are no test of the changes, it grew the metal in 19 of the 24 that did (RPBE in 4, and rev-vdW-DF2 in 2 if every adsorbate crowds every other), and wrongly in 3 of the 11 that didn't. It was off by 78 K (16%; +58 K) in 18 lowest reported temperatures of growth, against 47 K for guessing, and by 267 K (50%; +255 K) in 8 of decomposition, or 126 K (24%; +37 K) with graphite, against 86 K. Temperatures outside 50 to 650 °C count as those ends, and without graphite 9 of the 15 precursors didn't decompose below 650 °C. Most of the processes that grew the metal burn the ligands of Ru, Rh or Ir, and none confirms the model's growth from a chloride, or of a silicide or an aluminide. The model also missed our pass mark on published processes for Co, Cu, Ni, Pt, W and four nitrides, with no silicide or aluminide among them. They were listed beforehand, but the model was then changed after runs on closely related cycles, and a few weren't calculated. In rev-vdW-DF2 it grew the metal in 13 of 15 that did (7 if every adsorbate crowds every other, and 4 in RPBE), though two of those were only a Cu precursor's own decomposition. The count stayed at 13 until more of nitrogen's steps were added, which made it 14, but that came after these results had been seen, so the gain is no test. It grew the metal in just 2 of 12 more that had been set aside as poorer tests. It grew a conducting nitride in 2 of 10 that did, and only from 450 °C. Of 28 that gave an oxide, another nitride or nothing, it wrongly grew the conductor in 11 (4 with that crowding), and nothing in 14. With O₂ or O₃ as the only co-reactant, all 12 processes of Co, Cu, Ni and W really gave oxides, but it gave the metal in 7. It was off by a mean 122 K (23% of the absolute temperature; +89 K with its sign) in 11 lowest reported temperatures of growth, most of all on the nitrides, against 79 K for guessing their median. In 11 temperatures of decomposition, many only bounds and none on Cu or Ni, it was off by 264 K (51%; +264 K), or 135 K (26%; +84 K) with graphite, against 66 K. Those figures count as 650 °C the 2 that didn't grow below that, and the 7 that didn't decompose (1 with graphite)."], "members": [{"member": "Mo((CH3)3CN)2(N(CH3)2)2", "note": "Perhaps lower in rev-vdW-DF2, r²SCAN+rVV10 and optB88-vdW. The precursor's carbon has no sink in the model's main runs, so any that stays shuts the face, and limits the growth by assumption. A lack of deposition by the precursor alone, or a window's upper end, is therefore no sign that it's stable. In the other limit, if its carbon can also become graphite with no barrier, which may be too easy, the precursor alone first goes on depositing at 550 °C in rev-vdW-DF2."}, {"member": "Mo((CH3)3CN)2Cl2", "note": "Perhaps lower in rev-vdW-DF2, r²SCAN+rVV10, optB88-vdW and RPBE. The precursor's carbon has no sink in the model's main runs, so any that stays shuts the face, and limits the growth by assumption. A lack of deposition by the precursor alone, or a window's upper end, is therefore no sign that it's stable. In the other limit, if its carbon can also become graphite with no barrier, which may be too easy, the precursor alone first goes on depositing at 625 °C in rev-vdW-DF2."}, {"member": "Mo(C6H6)(CO)3", "note": "The precursor's carbon has no sink in the model's main runs, so any that stays shuts the face, and limits the growth by assumption. A lack of deposition by the precursor alone, or a window's upper end, is therefore no sign that it's stable. In the other limit, if its carbon can also become graphite with no barrier, which may be too easy, the precursor alone first goes on depositing at 225 °C in rev-vdW-DF2. Near or below the simulated amounts of O*, DFT's layers rebuild the face or react, so their saturation is unsure, and a real face may go on reacting.", "rev-vdW-DF2": 473.0, "r²SCAN+rVV10": 498.0, "optB88-vdW": 473.0, "RPBE": 373.0}, {"member": "Mo(C6H6)2", "note": "Perhaps lower in rev-vdW-DF2, r²SCAN+rVV10, optB88-vdW and RPBE. At 225 °C in RPBE the deposit rises in step with the precursor's dose, though the precursor alone deposits almost nothing. That run has only the shared steps, and may crowd the precursor's own O, N or Si differently, so either result may be false. The precursor's carbon has no sink in the model's main runs, so any that stays shuts the face, and limits the growth by assumption. A lack of deposition by the precursor alone, or a window's upper end, is therefore no sign that it's stable. In the other limit, if its carbon can also become graphite with no barrier, which may be too easy, the precursor alone first goes on depositing at 150 °C in rev-vdW-DF2."}, {"member": "Mo(CH2CHCH2)4", "note": "Perhaps lower in rev-vdW-DF2, r²SCAN+rVV10, optB88-vdW and RPBE. As the precursor lands, a ligand already lets go of much of its hold on the metal, so its binding includes that, and its first barriers aren't those of the whole molecule. Whether a search finds such a form is partly chance, and can make similar precursors' binding differ by over 2 eV. The precursor's carbon has no sink in the model's main runs, so any that stays shuts the face, and limits the growth by assumption. A lack of deposition by the precursor alone, or a window's upper end, is therefore no sign that it's stable. In the other limit, if its carbon can also become graphite with no barrier, which may be too easy, the precursor alone first goes on depositing at 225 °C in rev-vdW-DF2."}, {"member": "Mo(CH2CHCH2)Cp(CO)2", "note": "Perhaps lower in rev-vdW-DF2, r²SCAN+rVV10, optB88-vdW and RPBE. As the precursor lands, a ligand already lets go of much of its hold on the metal, so its binding includes that, and its first barriers aren't those of the whole molecule. Whether a search finds such a form is partly chance, and can make similar precursors' binding differ by over 2 eV. The precursor's carbon has no sink in the model's main runs, so any that stays shuts the face, and limits the growth by assumption. A lack of deposition by the precursor alone, or a window's upper end, is therefore no sign that it's stable. In the other limit, if its carbon can also become graphite with no barrier, which may be too easy, the precursor alone first goes on depositing at 525 °C in rev-vdW-DF2. Near or below the simulated amounts of O*, DFT's layers rebuild the face or react, so their saturation is unsure, and a real face may go on reacting."}, {"member": "Mo(CH2CHCHCH2)3", "note": "Perhaps lower in rev-vdW-DF2, r²SCAN+rVV10, optB88-vdW and RPBE. As the precursor lands, a ligand already lets go of much of its hold on the metal, so its binding includes that, and its first barriers aren't those of the whole molecule. Whether a search finds such a form is partly chance, and can make similar precursors' binding differ by over 2 eV. The precursor's carbon has no sink in the model's main runs, so any that stays shuts the face, and limits the growth by assumption. A lack of deposition by the precursor alone, or a window's upper end, is therefore no sign that it's stable. In the other limit, if its carbon can also become graphite with no barrier, which may be too easy, the precursor alone first goes on depositing at 125 °C in rev-vdW-DF2."}, {"member": "Mo(CO)6", "note": "The precursor's carbon has no sink in the model's main runs, so any that stays shuts the face, and limits the growth by assumption. A lack of deposition by the precursor alone, or a window's upper end, is therefore no sign that it's stable. In the other limit, if its carbon can also become graphite with no barrier, which may be too easy, the precursor alone first goes on depositing at 125 °C in rev-vdW-DF2. Near or below the simulated amounts of O*, DFT's layers rebuild the face or react, so their saturation is unsure, and a real face may go on reacting.", "rev-vdW-DF2": 473.0, "r²SCAN+rVV10": 523.0, "optB88-vdW": 448.0, "RPBE": 398.0}, {"member": "Mo(N(CH3)2)4", "note": "Perhaps lower in rev-vdW-DF2, r²SCAN+rVV10, optB88-vdW and RPBE. The precursor's carbon has no sink in the model's main runs, so any that stays shuts the face, and limits the growth by assumption. A lack of deposition by the precursor alone, or a window's upper end, is therefore no sign that it's stable. In the other limit, if its carbon can also become graphite with no barrier, which may be too easy, the precursor alone first goes on depositing at 525 °C in rev-vdW-DF2."}, {"member": "Mo(PhEt)2", "note": "Perhaps lower in rev-vdW-DF2, r²SCAN+rVV10 and optB88-vdW. The precursor's carbon has no sink in the model's main runs, so any that stays shuts the face, and limits the growth by assumption. A lack of deposition by the precursor alone, or a window's upper end, is therefore no sign that it's stable. In the other limit, if its carbon can also become graphite with no barrier, which may be too easy, the precursor alone first goes on depositing at 200 °C in rev-vdW-DF2."}, {"member": "Mo(PhMe)2", "note": "Perhaps lower in rev-vdW-DF2, r²SCAN+rVV10 and optB88-vdW. Its outcome depends on steps whose tops weren't found. The precursor's carbon has no sink in the model's main runs, so any that stays shuts the face, and limits the growth by assumption. A lack of deposition by the precursor alone, or a window's upper end, is therefore no sign that it's stable."}, {"member": "Mo(acac)3", "note": "Perhaps lower in RPBE. With shared crowding, 373 K. As the precursor lands, a ligand already lets go of much of its hold on the metal, so its binding includes that, and its first barriers aren't those of the whole molecule. Whether a search finds such a form is partly chance, and can make similar precursors' binding differ by over 2 eV. The precursor's carbon has no sink in the model's main runs, so any that stays shuts the face, and limits the growth by assumption. A lack of deposition by the precursor alone, or a window's upper end, is therefore no sign that it's stable. In the other limit, if its carbon can also become graphite with no barrier, which may be too easy, the precursor alone first goes on depositing at 625 °C in rev-vdW-DF2. Near or below the simulated amounts of O*, DFT's layers rebuild the face or react, so their saturation is unsure, and a real face may go on reacting.", "rev-vdW-DF2": 348.0, "optB88-vdW": 348.0}, {"member": "MoCp(CO)2(NO)", "note": "The precursor's carbon has no sink in the model's main runs, so any that stays shuts the face, and limits the growth by assumption. A lack of deposition by the precursor alone, or a window's upper end, is therefore no sign that it's stable. In the other limit, if its carbon can also become graphite with no barrier, which may be too easy, the precursor alone first goes on depositing at 575 °C in rev-vdW-DF2. Near or below the simulated amounts of O*, DFT's layers rebuild the face or react, so their saturation is unsure, and a real face may go on reacting.", "rev-vdW-DF2": 673.0, "r²SCAN+rVV10": 723.0, "optB88-vdW": 698.0, "RPBE": 648.0}, {"member": "MoCp2Cl2", "note": "Perhaps lower in rev-vdW-DF2, r²SCAN+rVV10, optB88-vdW and RPBE. As the precursor lands, a ligand already lets go of much of its hold on the metal, so its binding includes that, and its first barriers aren't those of the whole molecule. Whether a search finds such a form is partly chance, and can make similar precursors' binding differ by over 2 eV. The precursor's carbon has no sink in the model's main runs, so any that stays shuts the face, and limits the growth by assumption. A lack of deposition by the precursor alone, or a window's upper end, is therefore no sign that it's stable. In the other limit, if its carbon can also become graphite with no barrier, which may be too easy, the precursor alone first goes on depositing at 400 °C in rev-vdW-DF2."}, {"member": "MoH2(EtCp)2", "note": "Perhaps lower in rev-vdW-DF2, r²SCAN+rVV10, optB88-vdW and RPBE. As the precursor lands, a ligand already lets go of much of its hold on the metal, so its binding includes that, and its first barriers aren't those of the whole molecule. Whether a search finds such a form is partly chance, and can make similar precursors' binding differ by over 2 eV. The precursor's carbon has no sink in the model's main runs, so any that stays shuts the face, and limits the growth by assumption. A lack of deposition by the precursor alone, or a window's upper end, is therefore no sign that it's stable. In the other limit, if its carbon can also become graphite with no barrier, which may be too easy, the precursor alone first goes on depositing at 200 °C in rev-vdW-DF2."}, {"member": "MoH2Cp2", "note": "Perhaps lower in rev-vdW-DF2, r²SCAN+rVV10, optB88-vdW and RPBE. As the precursor lands, a ligand already lets go of much of its hold on the metal, so its binding includes that, and its first barriers aren't those of the whole molecule. Whether a search finds such a form is partly chance, and can make similar precursors' binding differ by over 2 eV. The precursor's carbon has no sink in the model's main runs, so any that stays shuts the face, and limits the growth by assumption. A lack of deposition by the precursor alone, or a window's upper end, is therefore no sign that it's stable. In the other limit, if its carbon can also become graphite with no barrier, which may be too easy, the precursor alone first goes on depositing at 75 °C in rev-vdW-DF2."}, {"member": "MoHCp(CO)3", "note": "With shared crowding, 473 K. The precursor's carbon has no sink in the model's main runs, so any that stays shuts the face, and limits the growth by assumption. A lack of deposition by the precursor alone, or a window's upper end, is therefore no sign that it's stable. In the other limit, if its carbon can also become graphite with no barrier, which may be too easy, the precursor alone first goes on depositing at 250 °C in rev-vdW-DF2. Near or below the simulated amounts of O*, DFT's layers rebuild the face or react, so their saturation is unsure, and a real face may go on reacting.", "rev-vdW-DF2": 523.0, "r²SCAN+rVV10": 548.0, "optB88-vdW": 498.0, "RPBE": 448.0}, {"member": "MoO2(acac)2", "note": "Perhaps lower in rev-vdW-DF2, r²SCAN+rVV10, optB88-vdW and RPBE. The precursor's carbon has no sink in the model's main runs, so any that stays shuts the face, and limits the growth by assumption. A lack of deposition by the precursor alone, or a window's upper end, is therefore no sign that it's stable. In the other limit, if its carbon can also become graphite with no barrier, which may be too easy, the precursor alone first goes on depositing at 625 °C in rev-vdW-DF2. Near or below the simulated amounts of O*, DFT's layers rebuild the face or react, so their saturation is unsure, and a real face may go on reacting."}]}, {"quantity": "the lowest temperature at which the precursor by itself goes on depositing if its carbon can also become graphite with no barrier, in K", "methods_and_checks": ["Our own mean-field simulations of thermal ALD on one face of the film, every 25 °C from 50 to 650 °C, with rate constants from plane-wave DFT: rev-vdW-DF2's structures and vibrations, and each functional's single points. The model has only the film's own surface and buries free carbon only where a quantity says so, so it can miss the decomposition that ends a real window. It assumes that by-products never return, so that an uphill cycle can run, that a dose of Si or B limits itself, and that just one layer of a compound film can react in a cycle, and mixes freely. It also assumes that H and a co-reactant's own species don't crowd the precursor's, though in DFT's layers they do. Many windows rest on that, so a note gives rev-vdW-DF2's value with shared crowding where it differs. Each cycle has its own list of steps, whose choice can change a carbon-bearing precursor's growth hundreds of times, and decide whether there is any. A full layer can jam, since a step's products need their whole size in it, which can give a false lack of growth. Growth can be very sensitive to those sizes: making one residue 7% smaller cut one cycle's a hundredfold, and giving fragments that differ only in H their own sizes, in place of one, moved some onsets by over 200 K, in several functionals alike. Growth counts as the film's where it's near its composition, the precursor doesn't go on depositing with its residues, and no one foreign solid stays favoured, with over one atom a nm² of its foreign elements on the face, through all the doses (in unlimited growth, the precursor's) of the last cycle, or of most of the last ones where they swing. One usually is after some dose, so a real film may be impure. Growth doesn't count as self-limited where a longer dose of the precursor, or of a co-reactant with Al or Zn, was found to raise the deposit steeply, to several layers. All four functionals put every checked deposition from a halide, a carbonyl or RuO4 too far uphill, by about half of its enthalpy's mean size, so a lack of growth, or etching, may be false even where they agree. This model missed our pass mark against published processes (70% of each outcome right, and temperatures within 50 K, better than guessing their median and 75% in order). So did an earlier version, whose cases guided its changes. It ran at its own doses, on flat faces, and is fitted to no case, but wasn't built blind to any. Growth counted, self-limited or not, at any temperature that the paper tried, unless one foreign solid stayed favoured. The figures are rev-vdW-DF2's. Its new cases are too few for a pass. Of 6 processes that grew the metal, it grew it in 3, but all of those are just old cases with one more dose. In 6 that grew an oxide or a nitride, it grew no metal, but nothing else either. For 7 precursors, its temperatures of decomposition were a mean 219 K from the published ones (42% of the absolute temperature; +162 K with its sign), or 120 K (23%; +40 K) if their carbon can become graphite, against 85 K for guessing their median. Many of the published ones are only upper bounds, and one is disputed. On the old cases, which are no test of the changes, it grew the metal in 19 of the 24 that did (RPBE in 4, and rev-vdW-DF2 in 2 if every adsorbate crowds every other), and wrongly in 3 of the 11 that didn't. It was off by 78 K (16%; +58 K) in 18 lowest reported temperatures of growth, against 47 K for guessing, and by 267 K (50%; +255 K) in 8 of decomposition, or 126 K (24%; +37 K) with graphite, against 86 K. Temperatures outside 50 to 650 °C count as those ends, and without graphite 9 of the 15 precursors didn't decompose below 650 °C. Most of the processes that grew the metal burn the ligands of Ru, Rh or Ir, and none confirms the model's growth from a chloride, or of a silicide or an aluminide. The model also missed our pass mark on published processes for Co, Cu, Ni, Pt, W and four nitrides, with no silicide or aluminide among them. They were listed beforehand, but the model was then changed after runs on closely related cycles, and a few weren't calculated. In rev-vdW-DF2 it grew the metal in 13 of 15 that did (7 if every adsorbate crowds every other, and 4 in RPBE), though two of those were only a Cu precursor's own decomposition. The count stayed at 13 until more of nitrogen's steps were added, which made it 14, but that came after these results had been seen, so the gain is no test. It grew the metal in just 2 of 12 more that had been set aside as poorer tests. It grew a conducting nitride in 2 of 10 that did, and only from 450 °C. Of 28 that gave an oxide, another nitride or nothing, it wrongly grew the conductor in 11 (4 with that crowding), and nothing in 14. With O₂ or O₃ as the only co-reactant, all 12 processes of Co, Cu, Ni and W really gave oxides, but it gave the metal in 7. It was off by a mean 122 K (23% of the absolute temperature; +89 K with its sign) in 11 lowest reported temperatures of growth, most of all on the nitrides, against 79 K for guessing their median. In 11 temperatures of decomposition, many only bounds and none on Cu or Ni, it was off by 264 K (51%; +264 K), or 135 K (26%; +84 K) with graphite, against 66 K. Those figures count as 650 °C the 2 that didn't grow below that, and the 7 that didn't decompose (1 with graphite)."], "members": [{"member": "Mo((CH3)3CN)2(N(CH3)2)2", "note": "No temperature can be given in RPBE. The precursor's carbon has no sink in the model's main runs, so any that stays shuts the face, and limits the growth by assumption. A lack of deposition by the precursor alone, or a window's upper end, is therefore no sign that it's stable. In the other limit, if its carbon can also become graphite with no barrier, which may be too easy, the precursor alone first goes on depositing at 550 °C in rev-vdW-DF2.", "rev-vdW-DF2": 823.0, "r²SCAN+rVV10": 873.0, "optB88-vdW": 823.0}, {"member": "Mo((CH3)3CN)2Cl2", "note": "No temperature can be given in RPBE. With shared crowding, none. The precursor's carbon has no sink in the model's main runs, so any that stays shuts the face, and limits the growth by assumption. A lack of deposition by the precursor alone, or a window's upper end, is therefore no sign that it's stable. In the other limit, if its carbon can also become graphite with no barrier, which may be too easy, the precursor alone first goes on depositing at 625 °C in rev-vdW-DF2.", "rev-vdW-DF2": 898.0, "r²SCAN+rVV10": 873.0, "optB88-vdW": 898.0}, {"member": "Mo(C6H6)(CO)3", "note": "The precursor's carbon has no sink in the model's main runs, so any that stays shuts the face, and limits the growth by assumption. A lack of deposition by the precursor alone, or a window's upper end, is therefore no sign that it's stable. In the other limit, if its carbon can also become graphite with no barrier, which may be too easy, the precursor alone first goes on depositing at 225 °C in rev-vdW-DF2. Near or below the simulated amounts of O*, DFT's layers rebuild the face or react, so their saturation is unsure, and a real face may go on reacting.", "rev-vdW-DF2": 498.0, "r²SCAN+rVV10": 523.0, "optB88-vdW": 498.0, "RPBE": 373.0}, {"member": "Mo(C6H6)2", "note": "Perhaps lower in RPBE. At 225 °C in RPBE the deposit rises in step with the precursor's dose, though the precursor alone deposits almost nothing. That run has only the shared steps, and may crowd the precursor's own O, N or Si differently, so either result may be false. The precursor's carbon has no sink in the model's main runs, so any that stays shuts the face, and limits the growth by assumption. A lack of deposition by the precursor alone, or a window's upper end, is therefore no sign that it's stable. In the other limit, if its carbon can also become graphite with no barrier, which may be too easy, the precursor alone first goes on depositing at 150 °C in rev-vdW-DF2."}, {"member": "Mo(CH2CHCH2)4", "note": "As the precursor lands, a ligand already lets go of much of its hold on the metal, so its binding includes that, and its first barriers aren't those of the whole molecule. Whether a search finds such a form is partly chance, and can make similar precursors' binding differ by over 2 eV. The precursor's carbon has no sink in the model's main runs, so any that stays shuts the face, and limits the growth by assumption. A lack of deposition by the precursor alone, or a window's upper end, is therefore no sign that it's stable. In the other limit, if its carbon can also become graphite with no barrier, which may be too easy, the precursor alone first goes on depositing at 225 °C in rev-vdW-DF2.", "rev-vdW-DF2": 498.0, "r²SCAN+rVV10": 523.0, "optB88-vdW": 448.0, "RPBE": 448.0}, {"member": "Mo(CH2CHCH2)Cp(CO)2", "note": "With shared crowding, 748 K. As the precursor lands, a ligand already lets go of much of its hold on the metal, so its binding includes that, and its first barriers aren't those of the whole molecule. Whether a search finds such a form is partly chance, and can make similar precursors' binding differ by over 2 eV. The precursor's carbon has no sink in the model's main runs, so any that stays shuts the face, and limits the growth by assumption. A lack of deposition by the precursor alone, or a window's upper end, is therefore no sign that it's stable. In the other limit, if its carbon can also become graphite with no barrier, which may be too easy, the precursor alone first goes on depositing at 525 °C in rev-vdW-DF2. Near or below the simulated amounts of O*, DFT's layers rebuild the face or react, so their saturation is unsure, and a real face may go on reacting.", "rev-vdW-DF2": 798.0, "r²SCAN+rVV10": 873.0, "optB88-vdW": 823.0}, {"member": "Mo(CH2CHCHCH2)3", "note": "As the precursor lands, a ligand already lets go of much of its hold on the metal, so its binding includes that, and its first barriers aren't those of the whole molecule. Whether a search finds such a form is partly chance, and can make similar precursors' binding differ by over 2 eV. The precursor's carbon has no sink in the model's main runs, so any that stays shuts the face, and limits the growth by assumption. A lack of deposition by the precursor alone, or a window's upper end, is therefore no sign that it's stable. In the other limit, if its carbon can also become graphite with no barrier, which may be too easy, the precursor alone first goes on depositing at 125 °C in rev-vdW-DF2.", "rev-vdW-DF2": 398.0, "optB88-vdW": 348.0, "RPBE": 348.0}, {"member": "Mo(CO)6", "note": "Perhaps lower in RPBE. The precursor's carbon has no sink in the model's main runs, so any that stays shuts the face, and limits the growth by assumption. A lack of deposition by the precursor alone, or a window's upper end, is therefore no sign that it's stable. In the other limit, if its carbon can also become graphite with no barrier, which may be too easy, the precursor alone first goes on depositing at 125 °C in rev-vdW-DF2. Near or below the simulated amounts of O*, DFT's layers rebuild the face or react, so their saturation is unsure, and a real face may go on reacting.", "rev-vdW-DF2": 398.0, "optB88-vdW": 398.0}, {"member": "Mo(N(CH3)2)4", "note": "No temperature can be given in RPBE. The precursor's carbon has no sink in the model's main runs, so any that stays shuts the face, and limits the growth by assumption. A lack of deposition by the precursor alone, or a window's upper end, is therefore no sign that it's stable. In the other limit, if its carbon can also become graphite with no barrier, which may be too easy, the precursor alone first goes on depositing at 525 °C in rev-vdW-DF2.", "rev-vdW-DF2": 798.0, "r²SCAN+rVV10": 848.0, "optB88-vdW": 798.0}, {"member": "Mo(PhEt)2", "note": "No temperature can be given in RPBE. The precursor's carbon has no sink in the model's main runs, so any that stays shuts the face, and limits the growth by assumption. A lack of deposition by the precursor alone, or a window's upper end, is therefore no sign that it's stable. In the other limit, if its carbon can also become graphite with no barrier, which may be too easy, the precursor alone first goes on depositing at 200 °C in rev-vdW-DF2.", "rev-vdW-DF2": 473.0, "r²SCAN+rVV10": 523.0, "optB88-vdW": 473.0}, {"member": "Mo(PhMe)2", "note": "No temperature can be given in RPBE. Its outcome depends on steps whose tops weren't found. The precursor's carbon has no sink in the model's main runs, so any that stays shuts the face, and limits the growth by assumption. A lack of deposition by the precursor alone, or a window's upper end, is therefore no sign that it's stable.", "rev-vdW-DF2": 373.0, "r²SCAN+rVV10": 373.0, "optB88-vdW": 373.0}, {"member": "Mo(acac)3", "note": "No temperature can be given in r²SCAN+rVV10 and RPBE. As the precursor lands, a ligand already lets go of much of its hold on the metal, so its binding includes that, and its first barriers aren't those of the whole molecule. Whether a search finds such a form is partly chance, and can make similar precursors' binding differ by over 2 eV. The precursor's carbon has no sink in the model's main runs, so any that stays shuts the face, and limits the growth by assumption. A lack of deposition by the precursor alone, or a window's upper end, is therefore no sign that it's stable. In the other limit, if its carbon can also become graphite with no barrier, which may be too easy, the precursor alone first goes on depositing at 625 °C in rev-vdW-DF2. Near or below the simulated amounts of O*, DFT's layers rebuild the face or react, so their saturation is unsure, and a real face may go on reacting.", "rev-vdW-DF2": 898.0, "optB88-vdW": 898.0}, {"member": "MoCp(CO)2(NO)", "note": "The precursor's carbon has no sink in the model's main runs, so any that stays shuts the face, and limits the growth by assumption. A lack of deposition by the precursor alone, or a window's upper end, is therefore no sign that it's stable. In the other limit, if its carbon can also become graphite with no barrier, which may be too easy, the precursor alone first goes on depositing at 575 °C in rev-vdW-DF2. Near or below the simulated amounts of O*, DFT's layers rebuild the face or react, so their saturation is unsure, and a real face may go on reacting.", "rev-vdW-DF2": 848.0, "r²SCAN+rVV10": 923.0, "optB88-vdW": 823.0, "RPBE": 873.0}, {"member": "MoCp2Cl2", "note": "As the precursor lands, a ligand already lets go of much of its hold on the metal, so its binding includes that, and its first barriers aren't those of the whole molecule. Whether a search finds such a form is partly chance, and can make similar precursors' binding differ by over 2 eV. The precursor's carbon has no sink in the model's main runs, so any that stays shuts the face, and limits the growth by assumption. A lack of deposition by the precursor alone, or a window's upper end, is therefore no sign that it's stable. In the other limit, if its carbon can also become graphite with no barrier, which may be too easy, the precursor alone first goes on depositing at 400 °C in rev-vdW-DF2.", "rev-vdW-DF2": 673.0, "r²SCAN+rVV10": 548.0, "optB88-vdW": 673.0, "RPBE": 698.0}, {"member": "MoH2(EtCp)2", "note": "As the precursor lands, a ligand already lets go of much of its hold on the metal, so its binding includes that, and its first barriers aren't those of the whole molecule. Whether a search finds such a form is partly chance, and can make similar precursors' binding differ by over 2 eV. The precursor's carbon has no sink in the model's main runs, so any that stays shuts the face, and limits the growth by assumption. A lack of deposition by the precursor alone, or a window's upper end, is therefore no sign that it's stable. In the other limit, if its carbon can also become graphite with no barrier, which may be too easy, the precursor alone first goes on depositing at 200 °C in rev-vdW-DF2.", "rev-vdW-DF2": 473.0, "r²SCAN+rVV10": 498.0, "optB88-vdW": 473.0}, {"member": "MoH2Cp2", "note": "With shared crowding, 473 K. As the precursor lands, a ligand already lets go of much of its hold on the metal, so its binding includes that, and its first barriers aren't those of the whole molecule. Whether a search finds such a form is partly chance, and can make similar precursors' binding differ by over 2 eV. The precursor's carbon has no sink in the model's main runs, so any that stays shuts the face, and limits the growth by assumption. A lack of deposition by the precursor alone, or a window's upper end, is therefore no sign that it's stable. In the other limit, if its carbon can also become graphite with no barrier, which may be too easy, the precursor alone first goes on depositing at 75 °C in rev-vdW-DF2.", "rev-vdW-DF2": 348.0, "r²SCAN+rVV10": 373.0, "optB88-vdW": 448.0, "RPBE": 373.0}, {"member": "MoHCp(CO)3", "note": "With shared crowding, 473 K. The precursor's carbon has no sink in the model's main runs, so any that stays shuts the face, and limits the growth by assumption. A lack of deposition by the precursor alone, or a window's upper end, is therefore no sign that it's stable. In the other limit, if its carbon can also become graphite with no barrier, which may be too easy, the precursor alone first goes on depositing at 250 °C in rev-vdW-DF2. Near or below the simulated amounts of O*, DFT's layers rebuild the face or react, so their saturation is unsure, and a real face may go on reacting.", "rev-vdW-DF2": 523.0, "r²SCAN+rVV10": 548.0, "optB88-vdW": 498.0}, {"member": "MoO2(acac)2", "note": "No temperature can be given in r²SCAN+rVV10 and RPBE. The precursor's carbon has no sink in the model's main runs, so any that stays shuts the face, and limits the growth by assumption. A lack of deposition by the precursor alone, or a window's upper end, is therefore no sign that it's stable. In the other limit, if its carbon can also become graphite with no barrier, which may be too easy, the precursor alone first goes on depositing at 625 °C in rev-vdW-DF2. Near or below the simulated amounts of O*, DFT's layers rebuild the face or react, so their saturation is unsure, and a real face may go on reacting.", "rev-vdW-DF2": 898.0, "optB88-vdW": 898.0}]}, {"quantity": "the width of the film's window of self-limited growth up to 400 °C, in K (25 for each temperature in it)", "methods_and_checks": ["Our own mean-field simulations of thermal ALD on one face of the film, every 25 °C from 50 to 650 °C, with rate constants from plane-wave DFT: rev-vdW-DF2's structures and vibrations, and each functional's single points. The model has only the film's own surface and buries free carbon only where a quantity says so, so it can miss the decomposition that ends a real window. It assumes that by-products never return, so that an uphill cycle can run, that a dose of Si or B limits itself, and that just one layer of a compound film can react in a cycle, and mixes freely. It also assumes that H and a co-reactant's own species don't crowd the precursor's, though in DFT's layers they do. Many windows rest on that, so a note gives rev-vdW-DF2's value with shared crowding where it differs. Each cycle has its own list of steps, whose choice can change a carbon-bearing precursor's growth hundreds of times, and decide whether there is any. A full layer can jam, since a step's products need their whole size in it, which can give a false lack of growth. Growth can be very sensitive to those sizes: making one residue 7% smaller cut one cycle's a hundredfold, and giving fragments that differ only in H their own sizes, in place of one, moved some onsets by over 200 K, in several functionals alike. Growth counts as the film's where it's near its composition, the precursor doesn't go on depositing with its residues, and no one foreign solid stays favoured, with over one atom a nm² of its foreign elements on the face, through all the doses (in unlimited growth, the precursor's) of the last cycle, or of most of the last ones where they swing. One usually is after some dose, so a real film may be impure. Growth doesn't count as self-limited where a longer dose of the precursor, or of a co-reactant with Al or Zn, was found to raise the deposit steeply, to several layers. All four functionals put every checked deposition from a halide, a carbonyl or RuO4 too far uphill, by about half of its enthalpy's mean size, so a lack of growth, or etching, may be false even where they agree. This model missed our pass mark against published processes (70% of each outcome right, and temperatures within 50 K, better than guessing their median and 75% in order). So did an earlier version, whose cases guided its changes. It ran at its own doses, on flat faces, and is fitted to no case, but wasn't built blind to any. Growth counted, self-limited or not, at any temperature that the paper tried, unless one foreign solid stayed favoured. The figures are rev-vdW-DF2's. Its new cases are too few for a pass. Of 6 processes that grew the metal, it grew it in 3, but all of those are just old cases with one more dose. In 6 that grew an oxide or a nitride, it grew no metal, but nothing else either. For 7 precursors, its temperatures of decomposition were a mean 219 K from the published ones (42% of the absolute temperature; +162 K with its sign), or 120 K (23%; +40 K) if their carbon can become graphite, against 85 K for guessing their median. Many of the published ones are only upper bounds, and one is disputed. On the old cases, which are no test of the changes, it grew the metal in 19 of the 24 that did (RPBE in 4, and rev-vdW-DF2 in 2 if every adsorbate crowds every other), and wrongly in 3 of the 11 that didn't. It was off by 78 K (16%; +58 K) in 18 lowest reported temperatures of growth, against 47 K for guessing, and by 267 K (50%; +255 K) in 8 of decomposition, or 126 K (24%; +37 K) with graphite, against 86 K. Temperatures outside 50 to 650 °C count as those ends, and without graphite 9 of the 15 precursors didn't decompose below 650 °C. Most of the processes that grew the metal burn the ligands of Ru, Rh or Ir, and none confirms the model's growth from a chloride, or of a silicide or an aluminide. The model also missed our pass mark on published processes for Co, Cu, Ni, Pt, W and four nitrides, with no silicide or aluminide among them. They were listed beforehand, but the model was then changed after runs on closely related cycles, and a few weren't calculated. In rev-vdW-DF2 it grew the metal in 13 of 15 that did (7 if every adsorbate crowds every other, and 4 in RPBE), though two of those were only a Cu precursor's own decomposition. The count stayed at 13 until more of nitrogen's steps were added, which made it 14, but that came after these results had been seen, so the gain is no test. It grew the metal in just 2 of 12 more that had been set aside as poorer tests. It grew a conducting nitride in 2 of 10 that did, and only from 450 °C. Of 28 that gave an oxide, another nitride or nothing, it wrongly grew the conductor in 11 (4 with that crowding), and nothing in 14. With O₂ or O₃ as the only co-reactant, all 12 processes of Co, Cu, Ni and W really gave oxides, but it gave the metal in 7. It was off by a mean 122 K (23% of the absolute temperature; +89 K with its sign) in 11 lowest reported temperatures of growth, most of all on the nitrides, against 79 K for guessing their median. In 11 temperatures of decomposition, many only bounds and none on Cu or Ni, it was off by 264 K (51%; +264 K), or 135 K (26%; +84 K) with graphite, against 66 K. Those figures count as 650 °C the 2 that didn't grow below that, and the 7 that didn't decompose (1 with graphite)."], "members": [{"member": "Mo((CH3)3CN)2(N(CH3)2)2", "note": "The precursor's carbon has no sink in the model's main runs, so any that stays shuts the face, and limits the growth by assumption. A lack of deposition by the precursor alone, or a window's upper end, is therefore no sign that it's stable. In the other limit, if its carbon can also become graphite with no barrier, which may be too easy, the precursor alone first goes on depositing at 550 °C in rev-vdW-DF2. Near or below the simulated amounts of O*, DFT's layers rebuild the face or react, so their saturation is unsure, and a real face may go on reacting.", "r²SCAN+rVV10": 0.0, "optB88-vdW": 0.0, "RPBE": 0.0}, {"member": "Mo((CH3)3CN)2Cl2", "note": "The precursor's carbon has no sink in the model's main runs, so any that stays shuts the face, and limits the growth by assumption. A lack of deposition by the precursor alone, or a window's upper end, is therefore no sign that it's stable. In the other limit, if its carbon can also become graphite with no barrier, which may be too easy, the precursor alone first goes on depositing at 625 °C in rev-vdW-DF2. Near or below the simulated amounts of O*, DFT's layers rebuild the face or react, so their saturation is unsure, and a real face may go on reacting.", "r²SCAN+rVV10": 0.0, "optB88-vdW": 0.0, "RPBE": 0.0}, {"member": "Mo(C6H6)(CO)3", "note": "The precursor's carbon has no sink in the model's main runs, so any that stays shuts the face, and limits the growth by assumption. A lack of deposition by the precursor alone, or a window's upper end, is therefore no sign that it's stable. In the other limit, if its carbon can also become graphite with no barrier, which may be too easy, the precursor alone first goes on depositing at 225 °C in rev-vdW-DF2. Growth counts as self-limited at 650 °C in RPBE, though it's unlimited at a lower temperature. Only thresholds tell the two apart, so it may still rise in step with the dose. Near or below the simulated amounts of O*, DFT's layers rebuild the face or react, so their saturation is unsure, and a real face may go on reacting.", "r²SCAN+rVV10": 0.0, "optB88-vdW": 0.0, "RPBE": 0.0}, {"member": "Mo(C6H6)2", "note": "At 225 °C in RPBE the deposit rises in step with the precursor's dose, though the precursor alone deposits almost nothing. That run has only the shared steps, and may crowd the precursor's own O, N or Si differently, so either result may be false. The precursor's carbon has no sink in the model's main runs, so any that stays shuts the face, and limits the growth by assumption. A lack of deposition by the precursor alone, or a window's upper end, is therefore no sign that it's stable. In the other limit, if its carbon can also become graphite with no barrier, which may be too easy, the precursor alone first goes on depositing at 150 °C in rev-vdW-DF2. Growth counts as self-limited at 425 to 650 °C in rev-vdW-DF2; 475 to 650 °C in r²SCAN+rVV10, though it's unlimited at a lower temperature. Only thresholds tell the two apart, so it may still rise in step with the dose. Near or below the simulated amounts of O*, DFT's layers rebuild the face or react, so their saturation is unsure, and a real face may go on reacting.", "r²SCAN+rVV10": 0.0, "optB88-vdW": 0.0, "RPBE": 50.0}, {"member": "Mo(CH2CHCH2)4", "note": "With shared crowding, 0 K. The precursor's own deposition leaves 0 K of rev-vdW-DF2's window if its carbon can also become graphite with no barrier. At 375 °C rev-vdW-DF2 favours solid C after Mo(CH2CHCH2)4, by 0.47 eV an atom; and MoO2 after O2, by 1.53 eV an atom; and MoO2 after H2, by 0.13 eV an atom. The model keeps such atoms on top, for another dose to remove, so a real film may be less pure, or that solid. As the precursor lands, a ligand already lets go of much of its hold on the metal, so its binding includes that, and its first barriers aren't those of the whole molecule. Whether a search finds such a form is partly chance, and can make similar precursors' binding differ by over 2 eV. The precursor's carbon has no sink in the model's main runs, so any that stays shuts the face, and limits the growth by assumption. A lack of deposition by the precursor alone, or a window's upper end, is therefore no sign that it's stable. In the other limit, if its carbon can also become graphite with no barrier, which may be too easy, the precursor alone first goes on depositing at 225 °C in rev-vdW-DF2. Near or below the simulated amounts of O*, DFT's layers rebuild the face or react, so their saturation is unsure, and a real face may go on reacting.", "r²SCAN+rVV10": 75.0, "optB88-vdW": 50.0, "RPBE": 100.0}, {"member": "Mo(CH2CHCH2)Cp(CO)2", "note": "With shared crowding, 0 K. At 375 °C rev-vdW-DF2 favours solid C after Mo(CH2CHCH2)Cp(CO)2, by 0.68 eV an atom; and MoO2 after O2, by 1.53 eV an atom; and Mo2C after H2, by 0.07 eV an atom. The model keeps such atoms on top, for another dose to remove, so a real film may be less pure, or that solid. As the precursor lands, a ligand already lets go of much of its hold on the metal, so its binding includes that, and its first barriers aren't those of the whole molecule. Whether a search finds such a form is partly chance, and can make similar precursors' binding differ by over 2 eV. The precursor's carbon has no sink in the model's main runs, so any that stays shuts the face, and limits the growth by assumption. A lack of deposition by the precursor alone, or a window's upper end, is therefore no sign that it's stable. In the other limit, if its carbon can also become graphite with no barrier, which may be too easy, the precursor alone first goes on depositing at 525 °C in rev-vdW-DF2. At 200 °C in r²SCAN+rVV10 the cycles don't settle, but swing, and their mean is given. Such swings need the model's uniform layer, and may not be real. Near or below the simulated amounts of O*, DFT's layers rebuild the face or react, so their saturation is unsure, and a real face may go on reacting.", "r²SCAN+rVV10": 25.0, "optB88-vdW": 75.0, "RPBE": 150.0}, {"member": "Mo(CH2CHCHCH2)3", "note": "With shared crowding, 0 K. The precursor's own deposition leaves 0 K of rev-vdW-DF2's window if its carbon can also become graphite with no barrier. At 375 °C rev-vdW-DF2 favours solid C after Mo(CH2CHCHCH2)3, by 0.57 eV an atom; and MoO2 after O2, by 1.53 eV an atom; and MoO2 after H2, by 0.14 eV an atom. The model keeps such atoms on top, for another dose to remove, so a real film may be less pure, or that solid. As the precursor lands, a ligand already lets go of much of its hold on the metal, so its binding includes that, and its first barriers aren't those of the whole molecule. Whether a search finds such a form is partly chance, and can make similar precursors' binding differ by over 2 eV. The precursor's carbon has no sink in the model's main runs, so any that stays shuts the face, and limits the growth by assumption. A lack of deposition by the precursor alone, or a window's upper end, is therefore no sign that it's stable. In the other limit, if its carbon can also become graphite with no barrier, which may be too easy, the precursor alone first goes on depositing at 125 °C in rev-vdW-DF2. Near or below the simulated amounts of O*, DFT's layers rebuild the face or react, so their saturation is unsure, and a real face may go on reacting.", "r²SCAN+rVV10": 25.0, "optB88-vdW": 50.0, "RPBE": 125.0}, {"member": "Mo(CO)6", "note": "The precursor's carbon has no sink in the model's main runs, so any that stays shuts the face, and limits the growth by assumption. A lack of deposition by the precursor alone, or a window's upper end, is therefore no sign that it's stable. In the other limit, if its carbon can also become graphite with no barrier, which may be too easy, the precursor alone first goes on depositing at 125 °C in rev-vdW-DF2. Near or below the simulated amounts of O*, DFT's layers rebuild the face or react, so their saturation is unsure, and a real face may go on reacting.", "r²SCAN+rVV10": 0.0, "optB88-vdW": 0.0, "RPBE": 0.0}, {"member": "Mo(N(CH3)2)4", "note": "The precursor's carbon has no sink in the model's main runs, so any that stays shuts the face, and limits the growth by assumption. A lack of deposition by the precursor alone, or a window's upper end, is therefore no sign that it's stable. In the other limit, if its carbon can also become graphite with no barrier, which may be too easy, the precursor alone first goes on depositing at 525 °C in rev-vdW-DF2. Near or below the simulated amounts of O*, DFT's layers rebuild the face or react, so their saturation is unsure, and a real face may go on reacting.", "r²SCAN+rVV10": 0.0, "optB88-vdW": 0.0, "RPBE": 0.0}, {"member": "Mo(PF3)6", "note": "Near or below the simulated amounts of O*, DFT's layers rebuild the face or react, so their saturation is unsure, and a real face may go on reacting.", "r²SCAN+rVV10": 0.0, "optB88-vdW": 0.0, "RPBE": 0.0}, {"member": "Mo(PhEt)2", "note": "With shared crowding, 0 K. The precursor's own deposition leaves 0 K of rev-vdW-DF2's window if its carbon can also become graphite with no barrier. At 375 °C rev-vdW-DF2 favours solid C after Mo(PhEt)2, by 0.50 eV an atom; and MoO2 after O2, by 1.53 eV an atom; and MoO2 after H2, by 0.14 eV an atom. The model keeps such atoms on top, for another dose to remove, so a real film may be less pure, or that solid. The precursor's carbon has no sink in the model's main runs, so any that stays shuts the face, and limits the growth by assumption. A lack of deposition by the precursor alone, or a window's upper end, is therefore no sign that it's stable. In the other limit, if its carbon can also become graphite with no barrier, which may be too easy, the precursor alone first goes on depositing at 200 °C in rev-vdW-DF2. Near or below the simulated amounts of O*, DFT's layers rebuild the face or react, so their saturation is unsure, and a real face may go on reacting.", "r²SCAN+rVV10": 25.0, "optB88-vdW": 50.0, "RPBE": 0.0}, {"member": "Mo(PhMe)2", "note": "With shared crowding, 0 K. The precursor's own deposition leaves 0 K of rev-vdW-DF2's window if its carbon can also become graphite with no barrier. At 375 °C rev-vdW-DF2 favours solid C after Mo(PhMe)2, by 0.43 eV an atom; and MoO2 after O2, by 1.53 eV an atom; and MoO2 after H2, by 0.14 eV an atom. The model keeps such atoms on top, for another dose to remove, so a real film may be less pure, or that solid. Its outcome depends on steps whose tops weren't found. The precursor's carbon has no sink in the model's main runs, so any that stays shuts the face, and limits the growth by assumption. A lack of deposition by the precursor alone, or a window's upper end, is therefore no sign that it's stable. Near or below the simulated amounts of O*, DFT's layers rebuild the face or react, so their saturation is unsure, and a real face may go on reacting.", "r²SCAN+rVV10": 25.0, "optB88-vdW": 50.0, "RPBE": 0.0}, {"member": "Mo(acac)3", "note": "As the precursor lands, a ligand already lets go of much of its hold on the metal, so its binding includes that, and its first barriers aren't those of the whole molecule. Whether a search finds such a form is partly chance, and can make similar precursors' binding differ by over 2 eV. The precursor's carbon has no sink in the model's main runs, so any that stays shuts the face, and limits the growth by assumption. A lack of deposition by the precursor alone, or a window's upper end, is therefore no sign that it's stable. In the other limit, if its carbon can also become graphite with no barrier, which may be too easy, the precursor alone first goes on depositing at 625 °C in rev-vdW-DF2. Near or below the simulated amounts of O*, DFT's layers rebuild the face or react, so their saturation is unsure, and a real face may go on reacting.", "r²SCAN+rVV10": 0.0, "optB88-vdW": 0.0, "RPBE": 75.0}, {"member": "MoBr4", "note": "Up to 400 °C the film is etched as MoOBr3 in only some functionals (375 to 400 °C in RPBE), so that may be their error. Near or below the simulated amounts of O*, DFT's layers rebuild the face or react, so their saturation is unsure, and a real face may go on reacting.", "r²SCAN+rVV10": 0.0, "optB88-vdW": 0.0, "RPBE": 0.0}, {"member": "MoCl4", "note": "Up to 400 °C the film is etched as MoOCl3 in only some functionals (400 °C in RPBE), so that may be their error. Near or below the simulated amounts of O*, DFT's layers rebuild the face or react, so their saturation is unsure, and a real face may go on reacting.", "r²SCAN+rVV10": 0.0, "optB88-vdW": 0.0, "RPBE": 0.0}, {"member": "MoCl5", "note": "MoCl4 leaves as fast as its vapour pressure in the model allows at 50 °C in optB88-vdW. That rate is an upper bound, and the pressure can be several powers of ten off, so any etching, onset or end of growth there is unsure. Near or below the simulated amounts of O*, DFT's layers rebuild the face or react, so their saturation is unsure, and a real face may go on reacting.", "r²SCAN+rVV10": 0.0, "optB88-vdW": 0.0, "RPBE": 0.0}, {"member": "MoCp(CO)2(NO)", "note": "With shared crowding, 0 K. At 375 °C, in most or all of the last cycles, rev-vdW-DF2 favours solid C after MoCp(CO)2(NO), by 0.91 eV an atom; and MoO2 after O2, by 1.53 eV an atom. The model keeps such atoms on top, for another dose to remove, so a real film may be less pure, or that solid. The precursor's carbon has no sink in the model's main runs, so any that stays shuts the face, and limits the growth by assumption. A lack of deposition by the precursor alone, or a window's upper end, is therefore no sign that it's stable. In the other limit, if its carbon can also become graphite with no barrier, which may be too easy, the precursor alone first goes on depositing at 575 °C in rev-vdW-DF2. At 375 to 400 °C in rev-vdW-DF2; 375 to 400 °C in r²SCAN+rVV10; 325 °C in optB88-vdW; 325 °C in RPBE the cycles don't settle, but swing, and their mean is given. Such swings need the model's uniform layer, and may not be real. Near or below the simulated amounts of O*, DFT's layers rebuild the face or react, so their saturation is unsure, and a real face may go on reacting.", "r²SCAN+rVV10": 25.0, "optB88-vdW": 100.0, "RPBE": 100.0}, {"member": "MoCp2Cl2", "note": "As the precursor lands, a ligand already lets go of much of its hold on the metal, so its binding includes that, and its first barriers aren't those of the whole molecule. Whether a search finds such a form is partly chance, and can make similar precursors' binding differ by over 2 eV. The precursor's carbon has no sink in the model's main runs, so any that stays shuts the face, and limits the growth by assumption. A lack of deposition by the precursor alone, or a window's upper end, is therefore no sign that it's stable. In the other limit, if its carbon can also become graphite with no barrier, which may be too easy, the precursor alone first goes on depositing at 400 °C in rev-vdW-DF2. Near or below the simulated amounts of O*, DFT's layers rebuild the face or react, so their saturation is unsure, and a real face may go on reacting.", "r²SCAN+rVV10": 0.0, "optB88-vdW": 0.0, "RPBE": 0.0}, {"member": "MoH2(EtCp)2", "note": "With shared crowding, 0 K. The precursor's own deposition leaves 0 K of rev-vdW-DF2's window if its carbon can also become graphite with no barrier. At 400 °C rev-vdW-DF2 favours solid C after MoH2(EtCp)2, by 0.52 eV an atom; and MoO2 after O2, by 1.51 eV an atom; and MoO2 after H2, by 0.09 eV an atom. The model keeps such atoms on top, for another dose to remove, so a real film may be less pure, or that solid. As the precursor lands, a ligand already lets go of much of its hold on the metal, so its binding includes that, and its first barriers aren't those of the whole molecule. Whether a search finds such a form is partly chance, and can make similar precursors' binding differ by over 2 eV. The precursor's carbon has no sink in the model's main runs, so any that stays shuts the face, and limits the growth by assumption. A lack of deposition by the precursor alone, or a window's upper end, is therefore no sign that it's stable. In the other limit, if its carbon can also become graphite with no barrier, which may be too easy, the precursor alone first goes on depositing at 200 °C in rev-vdW-DF2. Near or below the simulated amounts of O*, DFT's layers rebuild the face or react, so their saturation is unsure, and a real face may go on reacting.", "r²SCAN+rVV10": 0.0, "optB88-vdW": 25.0, "RPBE": 0.0}, {"member": "MoH2Cp2", "note": "With shared crowding, 0 K. The precursor's own deposition leaves 0 K of rev-vdW-DF2's window if its carbon can also become graphite with no barrier. At 400 °C rev-vdW-DF2 favours solid C after MoH2Cp2, by 1.32 eV an atom; and MoO2 after O2, by 1.51 eV an atom; and MoO2 after H2, by 0.09 eV an atom. The model keeps such atoms on top, for another dose to remove, so a real film may be less pure, or that solid. As the precursor lands, a ligand already lets go of much of its hold on the metal, so its binding includes that, and its first barriers aren't those of the whole molecule. Whether a search finds such a form is partly chance, and can make similar precursors' binding differ by over 2 eV. The precursor's carbon has no sink in the model's main runs, so any that stays shuts the face, and limits the growth by assumption. A lack of deposition by the precursor alone, or a window's upper end, is therefore no sign that it's stable. In the other limit, if its carbon can also become graphite with no barrier, which may be too easy, the precursor alone first goes on depositing at 75 °C in rev-vdW-DF2. At 125 °C in r²SCAN+rVV10 the cycles don't settle, but swing, and their mean is given. Such swings need the model's uniform layer, and may not be real. Near or below the simulated amounts of O*, DFT's layers rebuild the face or react, so their saturation is unsure, and a real face may go on reacting.", "r²SCAN+rVV10": 0.0, "optB88-vdW": 25.0, "RPBE": 125.0}, {"member": "MoHCp(CO)3", "note": "With shared crowding, 0 K. The precursor's own deposition leaves 0 K of rev-vdW-DF2's window if its carbon can also become graphite with no barrier. At 375 °C rev-vdW-DF2 favours solid C after MoHCp(CO)3, by 1.28 eV an atom; and MoO2 after O2, by 1.53 eV an atom; and MoO2 after H2, by 0.14 eV an atom. The model keeps such atoms on top, for another dose to remove, so a real film may be less pure, or that solid. The precursor's carbon has no sink in the model's main runs, so any that stays shuts the face, and limits the growth by assumption. A lack of deposition by the precursor alone, or a window's upper end, is therefore no sign that it's stable. In the other limit, if its carbon can also become graphite with no barrier, which may be too easy, the precursor alone first goes on depositing at 250 °C in rev-vdW-DF2. Growth counts as self-limited at 250 to 650 °C in RPBE, though it's unlimited at a lower temperature. Only thresholds tell the two apart, so it may still rise in step with the dose. At 250 °C in r²SCAN+rVV10 the cycles don't settle, but swing, and their mean is given. Such swings need the model's uniform layer, and may not be real. Near or below the simulated amounts of O*, DFT's layers rebuild the face or react, so their saturation is unsure, and a real face may go on reacting.", "r²SCAN+rVV10": 25.0, "optB88-vdW": 50.0, "RPBE": 100.0}, {"member": "MoI4", "note": "MoI3 leaves as fast as its vapour pressure in the model allows at 400 to 425 °C in rev-vdW-DF2; 425 to 525 °C in r²SCAN+rVV10; 425 to 450 °C in optB88-vdW. That rate is an upper bound, and the pressure can be several powers of ten off, so any etching, onset or end of growth there is unsure. In rev-vdW-DF2 MoI4's dose is over 10,000 times its vapour pressure at 50 to 75 °C, so it would probably just condense there. The model doesn't let it, so any growth there may be false. Near or below the simulated amounts of O*, DFT's layers rebuild the face or react, so their saturation is unsure, and a real face may go on reacting.", "r²SCAN+rVV10": 0.0, "optB88-vdW": 0.0, "RPBE": 0.0}, {"member": "MoO2(acac)2", "note": "The precursor's carbon has no sink in the model's main runs, so any that stays shuts the face, and limits the growth by assumption. A lack of deposition by the precursor alone, or a window's upper end, is therefore no sign that it's stable. In the other limit, if its carbon can also become graphite with no barrier, which may be too easy, the precursor alone first goes on depositing at 625 °C in rev-vdW-DF2. Near or below the simulated amounts of O*, DFT's layers rebuild the face or react, so their saturation is unsure, and a real face may go on reacting.", "r²SCAN+rVV10": 0.0, "optB88-vdW": 0.0, "RPBE": 0.0}, {"member": "MoO2Br2", "note": "Near or below the simulated amounts of O*, DFT's layers rebuild the face or react, so their saturation is unsure, and a real face may go on reacting.", "r²SCAN+rVV10": 0.0, "optB88-vdW": 0.0, "RPBE": 0.0}, {"member": "MoO2Cl2", "note": "Near or below the simulated amounts of O*, DFT's layers rebuild the face or react, so their saturation is unsure, and a real face may go on reacting.", "r²SCAN+rVV10": 0.0, "optB88-vdW": 0.0, "RPBE": 0.0}, {"member": "MoO2I2", "note": "In rev-vdW-DF2 MoO2I2's dose is over 10,000 times its vapour pressure at 50 to 75 °C, so it would probably just condense there. The model doesn't let it, so any growth there may be false. Near or below the simulated amounts of O*, DFT's layers rebuild the face or react, so their saturation is unsure, and a real face may go on reacting.", "r²SCAN+rVV10": 0.0, "optB88-vdW": 0.0, "RPBE": 0.0}, {"member": "MoOCl3", "note": "MoCl3 or MoCl4 or MoOCl2 leaves as fast as its vapour pressure in the model allows at 50 to 150 and 350 to 375 °C in optB88-vdW. That rate is an upper bound, and the pressure can be several powers of ten off, so any etching, onset or end of growth there is unsure. Near or below the simulated amounts of O*, DFT's layers rebuild the face or react, so their saturation is unsure, and a real face may go on reacting.", "r²SCAN+rVV10": 0.0, "optB88-vdW": 0.0, "RPBE": 0.0}, {"member": "MoOCl4", "note": "Near or below the simulated amounts of O*, DFT's layers rebuild the face or react, so their saturation is unsure, and a real face may go on reacting.", "r²SCAN+rVV10": 0.0, "optB88-vdW": 0.0, "RPBE": 0.0}]}]}